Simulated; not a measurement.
{"series": "Thermal ALD on Mo(110) with HI and then H2", "what_changes": "the metal's precursor", "about": "These values are gathered from the members' own records, and the series may have further members that aren't given here. A pair of members is compared in the methods that have both. The methods disagree on it if two put it in opposite orders, each by more than any stated margin, and it's otherwise too close to tell if one is within that margin. Signs are counted likewise. A percentage is null where the mean size is within the margin. Agreement between methods doesn't show that they're right.", "quantities": [{"quantity": "the lowest temperature at which the film grows, limited or not, in K", "methods_and_checks": ["Our own mean-field simulations of thermal ALD on one face of the film, every 25 °C from 50 to 650 °C, with rate constants from plane-wave DFT: rev-vdW-DF2's structures and vibrations, and each functional's single points. Doses are 10 Pa of the precursor for 2 s and 100 Pa of each co-reactant for 10 s. optB88-vdW is close kin to rev-vdW-DF2, and RPBE has no dispersion, which can give a molecule a false barrier to landing. The model has only the film's own surface and buries free carbon only where a quantity says so, so it can miss the decomposition that ends a real window. It assumes that by-products never return, so that an uphill cycle can run, that a dose of Si or B limits itself, and that just one layer of a compound film can react in a cycle, and mixes freely. It also assumes that H and a co-reactant's own species don't crowd the precursor's, though in DFT's layers they do. Many windows rest on that, so a note gives rev-vdW-DF2's value with shared crowding where it differs. Each cycle has its own list of steps, whose choice can change a carbon-bearing precursor's growth hundreds of times, and decide whether there is any. A full layer can jam, since a step's products need their whole size in it, which can give a false lack of growth. Growth can be very sensitive to those sizes: making one residue 7% smaller cut one cycle's a hundredfold, and giving fragments that differ only in H their own sizes, in place of one, moved some onsets by over 200 K, in several functionals alike. Growth counts as the film's where it's near its composition, the precursor doesn't go on depositing with its residues, and no one foreign solid stays favoured, with over one atom a nm² of its foreign elements on the face, through all the doses (in unlimited growth, the precursor's) of the last cycle, or of most of the last ones where they swing. One usually is after some dose, so a real film may be impure. Growth doesn't count as self-limited where a longer dose of the precursor, or of a co-reactant with Al or Zn, was found to raise the deposit steeply, to several layers. All four functionals put every checked deposition from a halide, a carbonyl or RuO4 too far uphill, by about half of its enthalpy's mean size, so a lack of growth, or etching, may be false even where they agree. This model missed our pass mark against published processes (70% of each outcome right, and temperatures within 50 K, better than guessing their median and 75% in order). So did an earlier version, whose cases guided its changes. It ran at its own doses, on flat faces, and is fitted to no case, but wasn't built blind to any. Growth counted, self-limited or not, at any temperature that the paper tried, unless one foreign solid stayed favoured. The figures are rev-vdW-DF2's. Its new cases are too few for a pass. Of 6 processes that grew the metal, it grew it in 3, but all of those are just old cases with one more dose. In 6 that grew an oxide or a nitride, it grew no metal, but nothing else either. For 7 precursors, its temperatures of decomposition were a mean 219 K from the published ones (42% of the absolute temperature; +162 K with its sign), or 120 K (23%; +40 K) if their carbon can become graphite, against 85 K for guessing their median. Many of the published ones are only upper bounds, and one is disputed. On the old cases, which are no test of the changes, it grew the metal in 19 of the 24 that did (RPBE in 4, and rev-vdW-DF2 in 2 if every adsorbate crowds every other), and wrongly in 3 of the 11 that didn't. It was off by 78 K (16%; +58 K) in 18 lowest reported temperatures of growth, against 47 K for guessing, and by 267 K (50%; +255 K) in 8 of decomposition, or 126 K (24%; +37 K) with graphite, against 86 K. Temperatures outside 50 to 650 °C count as those ends, and without graphite 9 of the 15 precursors didn't decompose below 650 °C. Most of the processes that grew the metal burn the ligands of Ru, Rh or Ir, and none confirms the model's growth from a chloride, or of a silicide or an aluminide. The model also missed our pass mark on published processes for Co, Cu, Ni, Pt, W and four nitrides, with no silicide or aluminide among them. They were listed beforehand, but the model was then changed after runs on closely related cycles, and a few weren't calculated. In rev-vdW-DF2 it grew the metal in 13 of 15 that did (7 if every adsorbate crowds every other, and 4 in RPBE), though two of those were only a Cu precursor's own decomposition. The count stayed at 13 until more of nitrogen's steps were added, which made it 14, but that came after these results had been seen, so the gain is no test. It grew the metal in just 2 of 12 more that had been set aside as poorer tests. It grew a conducting nitride in 2 of 10 that did, and only from 450 °C. Of 28 that gave an oxide, another nitride or nothing, it wrongly grew the conductor in 11 (4 with that crowding), and nothing in 14. With O₂ or O₃ as the only co-reactant, all 12 processes of Co, Cu, Ni and W really gave oxides, but it gave the metal in 7. It was off by a mean 122 K (23% of the absolute temperature; +89 K with its sign) in 11 lowest reported temperatures of growth, most of all on the nitrides, against 79 K for guessing their median. In 11 temperatures of decomposition, many only bounds and none on Cu or Ni, it was off by 264 K (51%; +264 K), or 135 K (26%; +84 K) with graphite, against 66 K. Those figures count as 650 °C the 2 that didn't grow below that, and the 7 that didn't decompose (1 with graphite)."], "members": [{"member": "Mo((CH3)3CN)2(N(CH3)2)2", "note": "None up to 923 K in rev-vdW-DF2, r²SCAN+rVV10, optB88-vdW and RPBE. The precursor's carbon has no sink in the model's main runs, so any that stays shuts the face, and limits the growth by assumption. A lack of deposition by the precursor alone, or a window's upper end, is therefore no sign that it's stable. In the other limit, if its carbon can also become graphite with no barrier, which may be too easy, the precursor alone first goes on depositing at 550 °C in rev-vdW-DF2. Only bare C atoms and chains become graphite, so any other fragments can jam the face, and delay that by over 100 K."}, {"member": "Mo((CH3)3CN)2Cl2", "note": "None up to 923 K in rev-vdW-DF2, r²SCAN+rVV10, optB88-vdW and RPBE. The precursor's carbon has no sink in the model's main runs, so any that stays shuts the face, and limits the growth by assumption. A lack of deposition by the precursor alone, or a window's upper end, is therefore no sign that it's stable. In the other limit, if its carbon can also become graphite with no barrier, which may be too easy, the precursor alone first goes on depositing at 625 °C in rev-vdW-DF2. Only bare C atoms and chains become graphite, so any other fragments can jam the face, and delay that by over 100 K."}, {"member": "Mo(C6H6)(CO)3", "note": "None up to 923 K in rev-vdW-DF2, r²SCAN+rVV10, optB88-vdW and RPBE. In optB88-vdW it may lie at a temperature above 673 K whose equations couldn't be integrated. The cycles already deposit from 373 K in RPBE (solid C), and only the favouring of that solid keeps this from counting. How much of it would form wasn't calculated. The precursor's carbon has no sink in the model's main runs, so any that stays shuts the face, and limits the growth by assumption. A lack of deposition by the precursor alone, or a window's upper end, is therefore no sign that it's stable. In the other limit, if its carbon can also become graphite with no barrier, which may be too easy, the precursor alone first goes on depositing at 225 °C in rev-vdW-DF2. Only bare C atoms and chains become graphite, so any other fragments can jam the face, and delay that by over 100 K. Growth counts as self-limited at 350 to 525 and 575 to 650 °C in optB88-vdW; 175 to 650 °C in RPBE, though it's unlimited at a lower temperature. Only thresholds tell the two apart, so it may still rise in step with the dose. At 375 °C in r²SCAN+rVV10 the cycles don't settle, but swing, and their mean is given. Such swings need the model's uniform layer, and may not be real."}, {"member": "Mo(C6H6)2", "note": "None up to 923 K in rev-vdW-DF2, r²SCAN+rVV10 and optB88-vdW. Perhaps lower in RPBE. How much of it would form wasn't calculated. The precursor's carbon has no sink in the model's main runs, so any that stays shuts the face, and limits the growth by assumption. A lack of deposition by the precursor alone, or a window's upper end, is therefore no sign that it's stable. In the other limit, if its carbon can also become graphite with no barrier, which may be too easy, the precursor alone first goes on depositing at 150 °C in rev-vdW-DF2. Only bare C atoms and chains become graphite, so any other fragments can jam the face, and delay that by over 100 K. Growth counts as self-limited at 600 to 650 °C in optB88-vdW; 125 to 200 and 600 to 650 °C in RPBE, though it's unlimited at a lower temperature. Only thresholds tell the two apart, so it may still rise in step with the dose. "}, {"member": "Mo(CH2CHCH2)4", "note": "None up to 923 K in rev-vdW-DF2, r²SCAN+rVV10, optB88-vdW and RPBE. The cycles already deposit from 848 K in RPBE (solid Mo2C), and only the favouring of that solid keeps this from counting. How much of it would form wasn't calculated. As the precursor lands, a ligand already lets go of much of its hold on the metal, so its binding includes that, and its first barriers aren't those of the whole molecule. Whether a search finds such a form is partly chance, and can make similar precursors' binding differ by over 2 eV. The precursor's carbon has no sink in the model's main runs, so any that stays shuts the face, and limits the growth by assumption. A lack of deposition by the precursor alone, or a window's upper end, is therefore no sign that it's stable. In the other limit, if its carbon can also become graphite with no barrier, which may be too easy, the precursor alone first goes on depositing at 225 °C in rev-vdW-DF2. Only bare C atoms and chains become graphite, so any other fragments can jam the face, and delay that by over 100 K."}, {"member": "Mo(CH2CHCH2)Cp(CO)2", "note": "None up to 923 K in rev-vdW-DF2, r²SCAN+rVV10, optB88-vdW and RPBE. The cycles already deposit from 898 K in optB88-vdW (solid MoC) and 773 K in RPBE (solid Mo2C), and only the favouring of that solid keeps this from counting. How much of it would form wasn't calculated. As the precursor lands, a ligand already lets go of much of its hold on the metal, so its binding includes that, and its first barriers aren't those of the whole molecule. Whether a search finds such a form is partly chance, and can make similar precursors' binding differ by over 2 eV. The precursor's carbon has no sink in the model's main runs, so any that stays shuts the face, and limits the growth by assumption. A lack of deposition by the precursor alone, or a window's upper end, is therefore no sign that it's stable. In the other limit, if its carbon can also become graphite with no barrier, which may be too easy, the precursor alone first goes on depositing at 525 °C in rev-vdW-DF2. Only bare C atoms and chains become graphite, so any other fragments can jam the face, and delay that by over 100 K."}, {"member": "Mo(CH2CHCHCH2)3", "note": "None up to 923 K in rev-vdW-DF2, r²SCAN+rVV10, optB88-vdW and RPBE. The cycles already deposit from 873 K in optB88-vdW (solid C) and 748 K in RPBE (solid Mo2C), and only the favouring of that solid keeps this from counting. How much of it would form wasn't calculated. As the precursor lands, a ligand already lets go of much of its hold on the metal, so its binding includes that, and its first barriers aren't those of the whole molecule. Whether a search finds such a form is partly chance, and can make similar precursors' binding differ by over 2 eV. The precursor's carbon has no sink in the model's main runs, so any that stays shuts the face, and limits the growth by assumption. A lack of deposition by the precursor alone, or a window's upper end, is therefore no sign that it's stable. In the other limit, if its carbon can also become graphite with no barrier, which may be too easy, the precursor alone first goes on depositing at 125 °C in rev-vdW-DF2. Only bare C atoms and chains become graphite, so any other fragments can jam the face, and delay that by over 100 K."}, {"member": "Mo(CO)6", "note": "None up to 923 K in rev-vdW-DF2, r²SCAN+rVV10, optB88-vdW and RPBE. How much of it would form wasn't calculated. The precursor's carbon has no sink in the model's main runs, so any that stays shuts the face, and limits the growth by assumption. A lack of deposition by the precursor alone, or a window's upper end, is therefore no sign that it's stable. In the other limit, if its carbon can also become graphite with no barrier, which may be too easy, the precursor alone first goes on depositing at 125 °C in rev-vdW-DF2. Only bare C atoms and chains become graphite, so any other fragments can jam the face, and delay that by over 100 K."}, {"member": "Mo(N(CH3)2)4", "note": "None up to 923 K in rev-vdW-DF2, r²SCAN+rVV10, optB88-vdW and RPBE. The precursor's carbon has no sink in the model's main runs, so any that stays shuts the face, and limits the growth by assumption. A lack of deposition by the precursor alone, or a window's upper end, is therefore no sign that it's stable. In the other limit, if its carbon can also become graphite with no barrier, which may be too easy, the precursor alone first goes on depositing at 525 °C in rev-vdW-DF2. Only bare C atoms and chains become graphite, so any other fragments can jam the face, and delay that by over 100 K."}, {"member": "Mo(PF3)6", "note": "None up to 923 K in rev-vdW-DF2, r²SCAN+rVV10, optB88-vdW and RPBE."}, {"member": "Mo(PhEt)2", "note": "None up to 923 K in rev-vdW-DF2, r²SCAN+rVV10, optB88-vdW and RPBE. The cycles already deposit from 898 K in rev-vdW-DF2 (solid MoC), and only the favouring of that solid keeps this from counting. How much of it would form wasn't calculated. The precursor's carbon has no sink in the model's main runs, so any that stays shuts the face, and limits the growth by assumption. A lack of deposition by the precursor alone, or a window's upper end, is therefore no sign that it's stable. In the other limit, if its carbon can also become graphite with no barrier, which may be too easy, the precursor alone first goes on depositing at 200 °C in rev-vdW-DF2. Only bare C atoms and chains become graphite, so any other fragments can jam the face, and delay that by over 100 K."}, {"member": "Mo(PhMe)2", "note": "None up to 923 K in rev-vdW-DF2, r²SCAN+rVV10, optB88-vdW and RPBE. The precursor's carbon has no sink in the model's main runs, so any that stays shuts the face, and limits the growth by assumption. A lack of deposition by the precursor alone, or a window's upper end, is therefore no sign that it's stable. In the other limit, if its carbon can also become graphite with no barrier, which may be too easy, the precursor alone first goes on depositing at 100 °C in rev-vdW-DF2. Only bare C atoms and chains become graphite, so any other fragments can jam the face, and delay that by over 100 K."}, {"member": "Mo(acac)3", "note": "None up to 923 K in rev-vdW-DF2, r²SCAN+rVV10, optB88-vdW and RPBE. As the precursor lands, a ligand already lets go of much of its hold on the metal, so its binding includes that, and its first barriers aren't those of the whole molecule. Whether a search finds such a form is partly chance, and can make similar precursors' binding differ by over 2 eV. The precursor's carbon has no sink in the model's main runs, so any that stays shuts the face, and limits the growth by assumption. A lack of deposition by the precursor alone, or a window's upper end, is therefore no sign that it's stable. In the other limit, if its carbon can also become graphite with no barrier, which may be too easy, the precursor alone first goes on depositing at 625 °C in rev-vdW-DF2. Only bare C atoms and chains become graphite, so any other fragments can jam the face, and delay that by over 100 K."}, {"member": "MoBr4", "note": "With shared crowding, 423 K. Up to 400 °C the film is etched as MoBr3 in only some functionals (400 °C in RPBE), so that may be their error. At 400 °C that gas's vapour pressure is about 1e-4 Pa in rev-vdW-DF2, 1e-5 Pa in r²SCAN+rVV10, 1e-4 Pa in optB88-vdW and 1e8 Pa in RPBE.", "rev-vdW-DF2": 648.0, "r²SCAN+rVV10": 723.0, "optB88-vdW": 673.0, "RPBE": 498.0}, {"member": "MoCl4", "note": "The cycles already deposit from 423 K in r²SCAN+rVV10 (solid MoI2) and 398 K in optB88-vdW (solid MoI2), and only the favouring of that solid keeps this from counting. How much of it would form wasn't calculated. MoCl3 leaves as fast as its vapour pressure in the model allows at 350 °C in rev-vdW-DF2; 350 to 400 °C in r²SCAN+rVV10; 375 °C in optB88-vdW. That rate is an upper bound, and the pressure can be several powers of ten off, so any etching, onset or end of growth there is unsure. Up to 400 °C the film is etched as MoCl3 in only some functionals (400 °C in RPBE), so that may be their error. At 400 °C that gas's vapour pressure is about 1e-3 Pa in rev-vdW-DF2, 1e-4 Pa in r²SCAN+rVV10, 1e-4 Pa in optB88-vdW and 1e8 Pa in RPBE.", "rev-vdW-DF2": 398.0, "r²SCAN+rVV10": 473.0, "optB88-vdW": 448.0, "RPBE": 498.0}, {"member": "MoCl5", "note": "With shared crowding, 923 K. At 350 °C rev-vdW-DF2 favours solid MoCl2 after MoCl5, by 0.40 eV an atom. The model keeps such atoms on top, for another dose to remove, so a real film may be less pure, or that solid. MoCl4 leaves as fast as its vapour pressure in the model allows at 50 °C in optB88-vdW. That rate is an upper bound, and the pressure can be several powers of ten off, so any etching, onset or end of growth there is unsure.", "rev-vdW-DF2": 548.0, "RPBE": 523.0}, {"member": "MoCp(CO)2(NO)", "note": "None up to 923 K in rev-vdW-DF2, r²SCAN+rVV10, optB88-vdW and RPBE. How much of it would form wasn't calculated. The precursor's carbon has no sink in the model's main runs, so any that stays shuts the face, and limits the growth by assumption. A lack of deposition by the precursor alone, or a window's upper end, is therefore no sign that it's stable. In the other limit, if its carbon can also become graphite with no barrier, which may be too easy, the precursor alone first goes on depositing at 575 °C in rev-vdW-DF2. Only bare C atoms and chains become graphite, so any other fragments can jam the face, and delay that by over 100 K."}, {"member": "MoCp2Cl2", "note": "None up to 923 K in rev-vdW-DF2, r²SCAN+rVV10, optB88-vdW and RPBE. The cycles already deposit from 848 K in RPBE (solid Mo2C), and only the favouring of that solid keeps this from counting. How much of it would form wasn't calculated. As the precursor lands, a ligand already lets go of much of its hold on the metal, so its binding includes that, and its first barriers aren't those of the whole molecule. Whether a search finds such a form is partly chance, and can make similar precursors' binding differ by over 2 eV. The precursor's carbon has no sink in the model's main runs, so any that stays shuts the face, and limits the growth by assumption. A lack of deposition by the precursor alone, or a window's upper end, is therefore no sign that it's stable. In the other limit, if its carbon can also become graphite with no barrier, which may be too easy, the precursor alone first goes on depositing at 400 °C in rev-vdW-DF2. Only bare C atoms and chains become graphite, so any other fragments can jam the face, and delay that by over 100 K."}, {"member": "MoF5", "note": "With shared crowding, 823 K. The cycles already deposit from 448 K in r²SCAN+rVV10 (solid MoI2) and 423 K in optB88-vdW (solid MoI2), and only the favouring of that solid keeps this from counting. How much of it would form wasn't calculated. MoF4 leaves as fast as its vapour pressure in the model allows at 100 °C in rev-vdW-DF2; 175 to 225 °C in r²SCAN+rVV10; 150 to 175 °C in optB88-vdW. That rate is an upper bound, and the pressure can be several powers of ten off, so any etching, onset or end of growth there is unsure. Growth counts as self-limited at 300 to 650 °C in r²SCAN+rVV10; 275 to 650 °C in optB88-vdW, though it's unlimited at a lower temperature. Only thresholds tell the two apart, so it may still rise in step with the dose. ", "rev-vdW-DF2": 523.0, "r²SCAN+rVV10": 473.0, "optB88-vdW": 548.0, "RPBE": 523.0}, {"member": "MoF6", "note": "With shared crowding, 698 K. At 325 °C rev-vdW-DF2 favours solid MoF3 after MoF6, by 0.07 eV an atom. The model keeps such atoms on top, for another dose to remove, so a real film may be less pure, or that solid.", "rev-vdW-DF2": 523.0, "optB88-vdW": 548.0, "RPBE": 498.0}, {"member": "MoH2(EtCp)2", "note": "None up to 923 K in rev-vdW-DF2, r²SCAN+rVV10, optB88-vdW and RPBE. The cycles already deposit from 373 K in RPBE (solid Mo2C), and only the favouring of that solid keeps this from counting. How much of it would form wasn't calculated. As the precursor lands, a ligand already lets go of much of its hold on the metal, so its binding includes that, and its first barriers aren't those of the whole molecule. Whether a search finds such a form is partly chance, and can make similar precursors' binding differ by over 2 eV. The precursor's carbon has no sink in the model's main runs, so any that stays shuts the face, and limits the growth by assumption. A lack of deposition by the precursor alone, or a window's upper end, is therefore no sign that it's stable. In the other limit, if its carbon can also become graphite with no barrier, which may be too easy, the precursor alone first goes on depositing at 200 °C in rev-vdW-DF2. Only bare C atoms and chains become graphite, so any other fragments can jam the face, and delay that by over 100 K. Growth counts as self-limited at 150 to 250 and 450 to 650 °C in RPBE, though it's unlimited at a lower temperature. Only thresholds tell the two apart, so it may still rise in step with the dose. "}, {"member": "MoH2Cp2", "note": "None up to 923 K in rev-vdW-DF2, r²SCAN+rVV10, optB88-vdW and RPBE. The cycles already deposit from 898 K in optB88-vdW (solid MoC) and 748 K in RPBE (solid Mo2C), and only the favouring of that solid keeps this from counting. How much of it would form wasn't calculated. As the precursor lands, a ligand already lets go of much of its hold on the metal, so its binding includes that, and its first barriers aren't those of the whole molecule. Whether a search finds such a form is partly chance, and can make similar precursors' binding differ by over 2 eV. The precursor's carbon has no sink in the model's main runs, so any that stays shuts the face, and limits the growth by assumption. A lack of deposition by the precursor alone, or a window's upper end, is therefore no sign that it's stable. In the other limit, if its carbon can also become graphite with no barrier, which may be too easy, the precursor alone first goes on depositing at 75 °C in rev-vdW-DF2. Only bare C atoms and chains become graphite, so any other fragments can jam the face, and delay that by over 100 K."}, {"member": "MoHCp(CO)3", "note": "None up to 923 K in rev-vdW-DF2, r²SCAN+rVV10, optB88-vdW and RPBE. How much of it would form wasn't calculated. The precursor's carbon has no sink in the model's main runs, so any that stays shuts the face, and limits the growth by assumption. A lack of deposition by the precursor alone, or a window's upper end, is therefore no sign that it's stable. In the other limit, if its carbon can also become graphite with no barrier, which may be too easy, the precursor alone first goes on depositing at 250 °C in rev-vdW-DF2. Only bare C atoms and chains become graphite, so any other fragments can jam the face, and delay that by over 100 K."}, {"member": "MoI4", "note": "MoI3 leaves as fast as its vapour pressure in the model allows at 400 to 425 °C in rev-vdW-DF2; 425 to 525 °C in r²SCAN+rVV10; 425 to 450 °C in optB88-vdW. That rate is an upper bound, and the pressure can be several powers of ten off, so any etching, onset or end of growth there is unsure. In rev-vdW-DF2 MoI4's dose is over 10,000 times its vapour pressure at 50 to 75 °C, so it would probably just condense there. The model doesn't let it, so any growth there may be false.", "rev-vdW-DF2": 523.0, "optB88-vdW": 548.0, "RPBE": 448.0}, {"member": "MoO2(acac)2", "note": "None up to 923 K in rev-vdW-DF2, r²SCAN+rVV10, optB88-vdW and RPBE. The cycles already deposit from 923 K in rev-vdW-DF2 (solid MoC) and 873 K in optB88-vdW (solid C), and only the favouring of that solid keeps this from counting. How much of it would form wasn't calculated. The precursor's carbon has no sink in the model's main runs, so any that stays shuts the face, and limits the growth by assumption. A lack of deposition by the precursor alone, or a window's upper end, is therefore no sign that it's stable. In the other limit, if its carbon can also become graphite with no barrier, which may be too easy, the precursor alone first goes on depositing at 625 °C in rev-vdW-DF2. Only bare C atoms and chains become graphite, so any other fragments can jam the face, and delay that by over 100 K."}, {"member": "MoO2Br2", "note": "None up to 923 K in rev-vdW-DF2, r²SCAN+rVV10, optB88-vdW and RPBE. Up to 400 °C the film is etched as MoO2I2 in only some functionals (300 to 400 °C in RPBE), so that may be their error. Near or below the simulated amounts of O*, DFT's layers rebuild the face or react, so their saturation is unsure, and a real face may go on reacting."}, {"member": "MoO2Cl2", "note": "None up to 923 K in rev-vdW-DF2, r²SCAN+rVV10, optB88-vdW and RPBE. MoO2I2 leaves as fast as its vapour pressure in the model allows at 50 °C in rev-vdW-DF2. That rate is an upper bound, and the pressure can be several powers of ten off, so any etching, onset or end of growth there is unsure. Up to 400 °C the film is etched as MoO2I2 in only some functionals (300 to 400 °C in RPBE), so that may be their error. Near or below the simulated amounts of O*, DFT's layers rebuild the face or react, so their saturation is unsure, and a real face may go on reacting."}, {"member": "MoO2F2", "note": "None up to 923 K in rev-vdW-DF2, r²SCAN+rVV10, optB88-vdW and RPBE. Up to 400 °C the film is etched as MoO2I2 in only some functionals (300 to 400 °C in RPBE), so that may be their error. Near or below the simulated amounts of O*, DFT's layers rebuild the face or react, so their saturation is unsure, and a real face may go on reacting."}, {"member": "MoO2I2", "note": "None up to 923 K in rev-vdW-DF2, r²SCAN+rVV10, optB88-vdW and RPBE. In rev-vdW-DF2 MoO2I2's dose is over 10,000 times its vapour pressure at 50 to 75 °C, so it would probably just condense there. The model doesn't let it, so any growth there may be false. Near or below the simulated amounts of O*, DFT's layers rebuild the face or react, so their saturation is unsure, and a real face may go on reacting."}, {"member": "MoOCl3", "note": "None up to 923 K in r²SCAN+rVV10. With shared crowding, 473 K. MoCl3 or MoCl4 or MoI4 or MoO2I2 or MoOCl2 or MoOI3 leaves as fast as its vapour pressure in the model allows at 50 °C in rev-vdW-DF2; 50 to 150 and 350 to 375 °C in optB88-vdW. That rate is an upper bound, and the pressure can be several powers of ten off, so any etching, onset or end of growth there is unsure. Up to 400 °C the film is etched as MoCl4 in only some functionals (375 to 400 °C in RPBE), so that may be their error. Near or below the simulated amounts of O*, DFT's layers rebuild the face or react, so their saturation is unsure, and a real face may go on reacting.", "rev-vdW-DF2": 423.0, "optB88-vdW": 398.0, "RPBE": 398.0}, {"member": "MoOCl4", "note": "None up to 923 K in rev-vdW-DF2, r²SCAN+rVV10, optB88-vdW and RPBE. Near or below the simulated amounts of O*, DFT's layers rebuild the face or react, so their saturation is unsure, and a real face may go on reacting."}, {"member": "MoOF4", "note": "With shared crowding, 798 K. At 325 °C rev-vdW-DF2 favours solid MoO2 after MoOF4, by 0.14 eV an atom. The model keeps such atoms on top, for another dose to remove, so a real film may be less pure, or that solid. Near or below the simulated amounts of O*, DFT's layers rebuild the face or react, so their saturation is unsure, and a real face may go on reacting.", "rev-vdW-DF2": 523.0, "optB88-vdW": 548.0, "RPBE": 523.0}]}, {"quantity": "the lowest temperature at which the precursor by itself goes on depositing its metal, or a carbide, nitride, oxide or phosphide of it, in K", "methods_and_checks": ["Our own mean-field simulations of thermal ALD on one face of the film, every 25 °C from 50 to 650 °C, with rate constants from plane-wave DFT: rev-vdW-DF2's structures and vibrations, and each functional's single points. Doses are 10 Pa of the precursor for 2 s and 100 Pa of each co-reactant for 10 s. optB88-vdW is close kin to rev-vdW-DF2, and RPBE has no dispersion, which can give a molecule a false barrier to landing. The model has only the film's own surface and buries free carbon only where a quantity says so, so it can miss the decomposition that ends a real window. It assumes that by-products never return, so that an uphill cycle can run, that a dose of Si or B limits itself, and that just one layer of a compound film can react in a cycle, and mixes freely. It also assumes that H and a co-reactant's own species don't crowd the precursor's, though in DFT's layers they do. Many windows rest on that, so a note gives rev-vdW-DF2's value with shared crowding where it differs. Each cycle has its own list of steps, whose choice can change a carbon-bearing precursor's growth hundreds of times, and decide whether there is any. A full layer can jam, since a step's products need their whole size in it, which can give a false lack of growth. Growth can be very sensitive to those sizes: making one residue 7% smaller cut one cycle's a hundredfold, and giving fragments that differ only in H their own sizes, in place of one, moved some onsets by over 200 K, in several functionals alike. Growth counts as the film's where it's near its composition, the precursor doesn't go on depositing with its residues, and no one foreign solid stays favoured, with over one atom a nm² of its foreign elements on the face, through all the doses (in unlimited growth, the precursor's) of the last cycle, or of most of the last ones where they swing. One usually is after some dose, so a real film may be impure. Growth doesn't count as self-limited where a longer dose of the precursor, or of a co-reactant with Al or Zn, was found to raise the deposit steeply, to several layers. All four functionals put every checked deposition from a halide, a carbonyl or RuO4 too far uphill, by about half of its enthalpy's mean size, so a lack of growth, or etching, may be false even where they agree. This model missed our pass mark against published processes (70% of each outcome right, and temperatures within 50 K, better than guessing their median and 75% in order). So did an earlier version, whose cases guided its changes. It ran at its own doses, on flat faces, and is fitted to no case, but wasn't built blind to any. Growth counted, self-limited or not, at any temperature that the paper tried, unless one foreign solid stayed favoured. The figures are rev-vdW-DF2's. Its new cases are too few for a pass. Of 6 processes that grew the metal, it grew it in 3, but all of those are just old cases with one more dose. In 6 that grew an oxide or a nitride, it grew no metal, but nothing else either. For 7 precursors, its temperatures of decomposition were a mean 219 K from the published ones (42% of the absolute temperature; +162 K with its sign), or 120 K (23%; +40 K) if their carbon can become graphite, against 85 K for guessing their median. Many of the published ones are only upper bounds, and one is disputed. On the old cases, which are no test of the changes, it grew the metal in 19 of the 24 that did (RPBE in 4, and rev-vdW-DF2 in 2 if every adsorbate crowds every other), and wrongly in 3 of the 11 that didn't. It was off by 78 K (16%; +58 K) in 18 lowest reported temperatures of growth, against 47 K for guessing, and by 267 K (50%; +255 K) in 8 of decomposition, or 126 K (24%; +37 K) with graphite, against 86 K. Temperatures outside 50 to 650 °C count as those ends, and without graphite 9 of the 15 precursors didn't decompose below 650 °C. Most of the processes that grew the metal burn the ligands of Ru, Rh or Ir, and none confirms the model's growth from a chloride, or of a silicide or an aluminide. The model also missed our pass mark on published processes for Co, Cu, Ni, Pt, W and four nitrides, with no silicide or aluminide among them. They were listed beforehand, but the model was then changed after runs on closely related cycles, and a few weren't calculated. In rev-vdW-DF2 it grew the metal in 13 of 15 that did (7 if every adsorbate crowds every other, and 4 in RPBE), though two of those were only a Cu precursor's own decomposition. The count stayed at 13 until more of nitrogen's steps were added, which made it 14, but that came after these results had been seen, so the gain is no test. It grew the metal in just 2 of 12 more that had been set aside as poorer tests. It grew a conducting nitride in 2 of 10 that did, and only from 450 °C. Of 28 that gave an oxide, another nitride or nothing, it wrongly grew the conductor in 11 (4 with that crowding), and nothing in 14. With O₂ or O₃ as the only co-reactant, all 12 processes of Co, Cu, Ni and W really gave oxides, but it gave the metal in 7. It was off by a mean 122 K (23% of the absolute temperature; +89 K with its sign) in 11 lowest reported temperatures of growth, most of all on the nitrides, against 79 K for guessing their median. In 11 temperatures of decomposition, many only bounds and none on Cu or Ni, it was off by 264 K (51%; +264 K), or 135 K (26%; +84 K) with graphite, against 66 K. Those figures count as 650 °C the 2 that didn't grow below that, and the 7 that didn't decompose (1 with graphite)."], "members": [{"member": "Mo((CH3)3CN)2(N(CH3)2)2", "note": "No temperature can be given in rev-vdW-DF2, r²SCAN+rVV10, optB88-vdW and RPBE. The precursor's carbon has no sink in the model's main runs, so any that stays shuts the face, and limits the growth by assumption. A lack of deposition by the precursor alone, or a window's upper end, is therefore no sign that it's stable. In the other limit, if its carbon can also become graphite with no barrier, which may be too easy, the precursor alone first goes on depositing at 550 °C in rev-vdW-DF2. Only bare C atoms and chains become graphite, so any other fragments can jam the face, and delay that by over 100 K."}, {"member": "Mo((CH3)3CN)2Cl2", "note": "No temperature can be given in rev-vdW-DF2, r²SCAN+rVV10, optB88-vdW and RPBE. The precursor's carbon has no sink in the model's main runs, so any that stays shuts the face, and limits the growth by assumption. A lack of deposition by the precursor alone, or a window's upper end, is therefore no sign that it's stable. In the other limit, if its carbon can also become graphite with no barrier, which may be too easy, the precursor alone first goes on depositing at 625 °C in rev-vdW-DF2. Only bare C atoms and chains become graphite, so any other fragments can jam the face, and delay that by over 100 K."}, {"member": "Mo(C6H6)(CO)3", "note": "The precursor's carbon has no sink in the model's main runs, so any that stays shuts the face, and limits the growth by assumption. A lack of deposition by the precursor alone, or a window's upper end, is therefore no sign that it's stable. In the other limit, if its carbon can also become graphite with no barrier, which may be too easy, the precursor alone first goes on depositing at 225 °C in rev-vdW-DF2. Only bare C atoms and chains become graphite, so any other fragments can jam the face, and delay that by over 100 K.", "rev-vdW-DF2": 648.0, "optB88-vdW": 523.0, "RPBE": 398.0}, {"member": "Mo(C6H6)2", "note": "Perhaps lower in RPBE. The precursor's carbon has no sink in the model's main runs, so any that stays shuts the face, and limits the growth by assumption. A lack of deposition by the precursor alone, or a window's upper end, is therefore no sign that it's stable. In the other limit, if its carbon can also become graphite with no barrier, which may be too easy, the precursor alone first goes on depositing at 150 °C in rev-vdW-DF2. Only bare C atoms and chains become graphite, so any other fragments can jam the face, and delay that by over 100 K."}, {"member": "Mo(CH2CHCH2)4", "note": "No temperature can be given in rev-vdW-DF2, r²SCAN+rVV10, optB88-vdW and RPBE. As the precursor lands, a ligand already lets go of much of its hold on the metal, so its binding includes that, and its first barriers aren't those of the whole molecule. Whether a search finds such a form is partly chance, and can make similar precursors' binding differ by over 2 eV. The precursor's carbon has no sink in the model's main runs, so any that stays shuts the face, and limits the growth by assumption. A lack of deposition by the precursor alone, or a window's upper end, is therefore no sign that it's stable. In the other limit, if its carbon can also become graphite with no barrier, which may be too easy, the precursor alone first goes on depositing at 225 °C in rev-vdW-DF2. Only bare C atoms and chains become graphite, so any other fragments can jam the face, and delay that by over 100 K."}, {"member": "Mo(CH2CHCH2)Cp(CO)2", "note": "No temperature can be given in rev-vdW-DF2, r²SCAN+rVV10, optB88-vdW and RPBE. As the precursor lands, a ligand already lets go of much of its hold on the metal, so its binding includes that, and its first barriers aren't those of the whole molecule. Whether a search finds such a form is partly chance, and can make similar precursors' binding differ by over 2 eV. The precursor's carbon has no sink in the model's main runs, so any that stays shuts the face, and limits the growth by assumption. A lack of deposition by the precursor alone, or a window's upper end, is therefore no sign that it's stable. In the other limit, if its carbon can also become graphite with no barrier, which may be too easy, the precursor alone first goes on depositing at 525 °C in rev-vdW-DF2. Only bare C atoms and chains become graphite, so any other fragments can jam the face, and delay that by over 100 K."}, {"member": "Mo(CH2CHCHCH2)3", "note": "No temperature can be given in rev-vdW-DF2, r²SCAN+rVV10, optB88-vdW and RPBE. As the precursor lands, a ligand already lets go of much of its hold on the metal, so its binding includes that, and its first barriers aren't those of the whole molecule. Whether a search finds such a form is partly chance, and can make similar precursors' binding differ by over 2 eV. The precursor's carbon has no sink in the model's main runs, so any that stays shuts the face, and limits the growth by assumption. A lack of deposition by the precursor alone, or a window's upper end, is therefore no sign that it's stable. In the other limit, if its carbon can also become graphite with no barrier, which may be too easy, the precursor alone first goes on depositing at 125 °C in rev-vdW-DF2. Only bare C atoms and chains become graphite, so any other fragments can jam the face, and delay that by over 100 K."}, {"member": "Mo(CO)6", "note": "Perhaps lower in RPBE. The precursor's carbon has no sink in the model's main runs, so any that stays shuts the face, and limits the growth by assumption. A lack of deposition by the precursor alone, or a window's upper end, is therefore no sign that it's stable. In the other limit, if its carbon can also become graphite with no barrier, which may be too easy, the precursor alone first goes on depositing at 125 °C in rev-vdW-DF2. Only bare C atoms and chains become graphite, so any other fragments can jam the face, and delay that by over 100 K.", "rev-vdW-DF2": 398.0, "r²SCAN+rVV10": 423.0, "optB88-vdW": 398.0}, {"member": "Mo(N(CH3)2)4", "note": "No temperature can be given in rev-vdW-DF2, r²SCAN+rVV10, optB88-vdW and RPBE. The precursor's carbon has no sink in the model's main runs, so any that stays shuts the face, and limits the growth by assumption. A lack of deposition by the precursor alone, or a window's upper end, is therefore no sign that it's stable. In the other limit, if its carbon can also become graphite with no barrier, which may be too easy, the precursor alone first goes on depositing at 525 °C in rev-vdW-DF2. Only bare C atoms and chains become graphite, so any other fragments can jam the face, and delay that by over 100 K."}, {"member": "Mo(PF3)6", "note": "None up to 923 K in rev-vdW-DF2, r²SCAN+rVV10, optB88-vdW and RPBE."}, {"member": "Mo(PhEt)2", "note": "No temperature can be given in r²SCAN+rVV10 and RPBE. With shared crowding, 873 K. The precursor's carbon has no sink in the model's main runs, so any that stays shuts the face, and limits the growth by assumption. A lack of deposition by the precursor alone, or a window's upper end, is therefore no sign that it's stable. In the other limit, if its carbon can also become graphite with no barrier, which may be too easy, the precursor alone first goes on depositing at 200 °C in rev-vdW-DF2. Only bare C atoms and chains become graphite, so any other fragments can jam the face, and delay that by over 100 K.", "rev-vdW-DF2": 923.0, "optB88-vdW": 898.0}, {"member": "Mo(PhMe)2", "note": "No temperature can be given in rev-vdW-DF2, r²SCAN+rVV10, optB88-vdW and RPBE. The precursor's carbon has no sink in the model's main runs, so any that stays shuts the face, and limits the growth by assumption. A lack of deposition by the precursor alone, or a window's upper end, is therefore no sign that it's stable. In the other limit, if its carbon can also become graphite with no barrier, which may be too easy, the precursor alone first goes on depositing at 100 °C in rev-vdW-DF2. Only bare C atoms and chains become graphite, so any other fragments can jam the face, and delay that by over 100 K."}, {"member": "Mo(acac)3", "note": "No temperature can be given in rev-vdW-DF2, r²SCAN+rVV10, optB88-vdW and RPBE. As the precursor lands, a ligand already lets go of much of its hold on the metal, so its binding includes that, and its first barriers aren't those of the whole molecule. Whether a search finds such a form is partly chance, and can make similar precursors' binding differ by over 2 eV. The precursor's carbon has no sink in the model's main runs, so any that stays shuts the face, and limits the growth by assumption. A lack of deposition by the precursor alone, or a window's upper end, is therefore no sign that it's stable. In the other limit, if its carbon can also become graphite with no barrier, which may be too easy, the precursor alone first goes on depositing at 625 °C in rev-vdW-DF2. Only bare C atoms and chains become graphite, so any other fragments can jam the face, and delay that by over 100 K."}, {"member": "MoBr4", "note": "None up to 923 K in RPBE.", "rev-vdW-DF2": 723.0, "r²SCAN+rVV10": 823.0, "optB88-vdW": 748.0}, {"member": "MoCl4", "note": "None up to 923 K in rev-vdW-DF2, r²SCAN+rVV10, optB88-vdW and RPBE."}, {"member": "MoCl5", "note": "None up to 923 K in rev-vdW-DF2, r²SCAN+rVV10, optB88-vdW and RPBE. MoCl4 leaves as fast as its vapour pressure in the model allows at 50 °C in optB88-vdW. That rate is an upper bound, and the pressure can be several powers of ten off, so any etching, onset or end of growth there is unsure."}, {"member": "MoCp(CO)2(NO)", "note": "No temperature can be given in rev-vdW-DF2, r²SCAN+rVV10, optB88-vdW and RPBE. The precursor's carbon has no sink in the model's main runs, so any that stays shuts the face, and limits the growth by assumption. A lack of deposition by the precursor alone, or a window's upper end, is therefore no sign that it's stable. In the other limit, if its carbon can also become graphite with no barrier, which may be too easy, the precursor alone first goes on depositing at 575 °C in rev-vdW-DF2. Only bare C atoms and chains become graphite, so any other fragments can jam the face, and delay that by over 100 K."}, {"member": "MoCp2Cl2", "note": "No temperature can be given in rev-vdW-DF2, r²SCAN+rVV10, optB88-vdW and RPBE. As the precursor lands, a ligand already lets go of much of its hold on the metal, so its binding includes that, and its first barriers aren't those of the whole molecule. Whether a search finds such a form is partly chance, and can make similar precursors' binding differ by over 2 eV. The precursor's carbon has no sink in the model's main runs, so any that stays shuts the face, and limits the growth by assumption. A lack of deposition by the precursor alone, or a window's upper end, is therefore no sign that it's stable. In the other limit, if its carbon can also become graphite with no barrier, which may be too easy, the precursor alone first goes on depositing at 400 °C in rev-vdW-DF2. Only bare C atoms and chains become graphite, so any other fragments can jam the face, and delay that by over 100 K."}, {"member": "MoF5", "note": "None up to 923 K in rev-vdW-DF2 and RPBE. MoF4 leaves as fast as its vapour pressure in the model allows at 100 °C in rev-vdW-DF2; 175 to 225 °C in r²SCAN+rVV10; 150 to 175 °C in optB88-vdW. That rate is an upper bound, and the pressure can be several powers of ten off, so any etching, onset or end of growth there is unsure.", "r²SCAN+rVV10": 448.0, "optB88-vdW": 423.0}, {"member": "MoF6", "note": "None up to 923 K in rev-vdW-DF2, r²SCAN+rVV10, optB88-vdW and RPBE."}, {"member": "MoH2(EtCp)2", "note": "No temperature can be given in rev-vdW-DF2, r²SCAN+rVV10 and optB88-vdW. As the precursor lands, a ligand already lets go of much of its hold on the metal, so its binding includes that, and its first barriers aren't those of the whole molecule. Whether a search finds such a form is partly chance, and can make similar precursors' binding differ by over 2 eV. The precursor's carbon has no sink in the model's main runs, so any that stays shuts the face, and limits the growth by assumption. A lack of deposition by the precursor alone, or a window's upper end, is therefore no sign that it's stable. In the other limit, if its carbon can also become graphite with no barrier, which may be too easy, the precursor alone first goes on depositing at 200 °C in rev-vdW-DF2. Only bare C atoms and chains become graphite, so any other fragments can jam the face, and delay that by over 100 K.", "RPBE": 398.0}, {"member": "MoH2Cp2", "note": "No temperature can be given in rev-vdW-DF2, r²SCAN+rVV10, optB88-vdW and RPBE. As the precursor lands, a ligand already lets go of much of its hold on the metal, so its binding includes that, and its first barriers aren't those of the whole molecule. Whether a search finds such a form is partly chance, and can make similar precursors' binding differ by over 2 eV. The precursor's carbon has no sink in the model's main runs, so any that stays shuts the face, and limits the growth by assumption. A lack of deposition by the precursor alone, or a window's upper end, is therefore no sign that it's stable. In the other limit, if its carbon can also become graphite with no barrier, which may be too easy, the precursor alone first goes on depositing at 75 °C in rev-vdW-DF2. Only bare C atoms and chains become graphite, so any other fragments can jam the face, and delay that by over 100 K."}, {"member": "MoHCp(CO)3", "note": "No temperature can be given in rev-vdW-DF2, r²SCAN+rVV10 and optB88-vdW. The precursor's carbon has no sink in the model's main runs, so any that stays shuts the face, and limits the growth by assumption. A lack of deposition by the precursor alone, or a window's upper end, is therefore no sign that it's stable. In the other limit, if its carbon can also become graphite with no barrier, which may be too easy, the precursor alone first goes on depositing at 250 °C in rev-vdW-DF2. Only bare C atoms and chains become graphite, so any other fragments can jam the face, and delay that by over 100 K.", "RPBE": 523.0}, {"member": "MoI4", "note": "MoI3 leaves as fast as its vapour pressure in the model allows at 400 to 425 °C in rev-vdW-DF2; 425 to 525 °C in r²SCAN+rVV10; 425 to 450 °C in optB88-vdW. That rate is an upper bound, and the pressure can be several powers of ten off, so any etching, onset or end of growth there is unsure. In rev-vdW-DF2 MoI4's dose is over 10,000 times its vapour pressure at 50 to 75 °C, so it would probably just condense there. The model doesn't let it, so any growth there may be false.", "rev-vdW-DF2": 523.0, "optB88-vdW": 548.0, "RPBE": 448.0}, {"member": "MoO2(acac)2", "note": "No temperature can be given in rev-vdW-DF2, r²SCAN+rVV10, optB88-vdW and RPBE. The precursor's carbon has no sink in the model's main runs, so any that stays shuts the face, and limits the growth by assumption. A lack of deposition by the precursor alone, or a window's upper end, is therefore no sign that it's stable. In the other limit, if its carbon can also become graphite with no barrier, which may be too easy, the precursor alone first goes on depositing at 625 °C in rev-vdW-DF2. Only bare C atoms and chains become graphite, so any other fragments can jam the face, and delay that by over 100 K."}, {"member": "MoO2Br2", "note": "None up to 923 K in rev-vdW-DF2, r²SCAN+rVV10, optB88-vdW and RPBE. Near or below the simulated amounts of O*, DFT's layers rebuild the face or react, so their saturation is unsure, and a real face may go on reacting."}, {"member": "MoO2Cl2", "note": "None up to 923 K in rev-vdW-DF2, r²SCAN+rVV10, optB88-vdW and RPBE. Near or below the simulated amounts of O*, DFT's layers rebuild the face or react, so their saturation is unsure, and a real face may go on reacting."}, {"member": "MoO2F2", "note": "None up to 923 K in rev-vdW-DF2, r²SCAN+rVV10, optB88-vdW and RPBE. Near or below the simulated amounts of O*, DFT's layers rebuild the face or react, so their saturation is unsure, and a real face may go on reacting."}, {"member": "MoO2I2", "note": "None up to 923 K in rev-vdW-DF2, r²SCAN+rVV10, optB88-vdW and RPBE. In rev-vdW-DF2 MoO2I2's dose is over 10,000 times its vapour pressure at 50 to 75 °C, so it would probably just condense there. The model doesn't let it, so any growth there may be false. Near or below the simulated amounts of O*, DFT's layers rebuild the face or react, so their saturation is unsure, and a real face may go on reacting."}, {"member": "MoOCl3", "note": "None up to 923 K in r²SCAN+rVV10, optB88-vdW and RPBE. MoCl3 or MoCl4 or MoOCl2 leaves as fast as its vapour pressure in the model allows at 50 to 150 and 350 to 375 °C in optB88-vdW. That rate is an upper bound, and the pressure can be several powers of ten off, so any etching, onset or end of growth there is unsure. Near or below the simulated amounts of O*, DFT's layers rebuild the face or react, so their saturation is unsure, and a real face may go on reacting.", "rev-vdW-DF2": 648.0}, {"member": "MoOCl4", "note": "None up to 923 K in rev-vdW-DF2, r²SCAN+rVV10, optB88-vdW and RPBE. Near or below the simulated amounts of O*, DFT's layers rebuild the face or react, so their saturation is unsure, and a real face may go on reacting."}, {"member": "MoOF4", "note": "None up to 923 K in rev-vdW-DF2, r²SCAN+rVV10, optB88-vdW and RPBE. Near or below the simulated amounts of O*, DFT's layers rebuild the face or react, so their saturation is unsure, and a real face may go on reacting."}]}, {"quantity": "the lowest temperature at which one dose of the precursor by itself leaves a C atom a nm² in broken ligands, in K", "methods_and_checks": ["Our own mean-field simulations of thermal ALD on one face of the film, every 25 °C from 50 to 650 °C, with rate constants from plane-wave DFT: rev-vdW-DF2's structures and vibrations, and each functional's single points. Doses are 10 Pa of the precursor for 2 s and 100 Pa of each co-reactant for 10 s. optB88-vdW is close kin to rev-vdW-DF2, and RPBE has no dispersion, which can give a molecule a false barrier to landing. The model has only the film's own surface and buries free carbon only where a quantity says so, so it can miss the decomposition that ends a real window. It assumes that by-products never return, so that an uphill cycle can run, that a dose of Si or B limits itself, and that just one layer of a compound film can react in a cycle, and mixes freely. It also assumes that H and a co-reactant's own species don't crowd the precursor's, though in DFT's layers they do. Many windows rest on that, so a note gives rev-vdW-DF2's value with shared crowding where it differs. Each cycle has its own list of steps, whose choice can change a carbon-bearing precursor's growth hundreds of times, and decide whether there is any. A full layer can jam, since a step's products need their whole size in it, which can give a false lack of growth. Growth can be very sensitive to those sizes: making one residue 7% smaller cut one cycle's a hundredfold, and giving fragments that differ only in H their own sizes, in place of one, moved some onsets by over 200 K, in several functionals alike. Growth counts as the film's where it's near its composition, the precursor doesn't go on depositing with its residues, and no one foreign solid stays favoured, with over one atom a nm² of its foreign elements on the face, through all the doses (in unlimited growth, the precursor's) of the last cycle, or of most of the last ones where they swing. One usually is after some dose, so a real film may be impure. Growth doesn't count as self-limited where a longer dose of the precursor, or of a co-reactant with Al or Zn, was found to raise the deposit steeply, to several layers. All four functionals put every checked deposition from a halide, a carbonyl or RuO4 too far uphill, by about half of its enthalpy's mean size, so a lack of growth, or etching, may be false even where they agree. This model missed our pass mark against published processes (70% of each outcome right, and temperatures within 50 K, better than guessing their median and 75% in order). So did an earlier version, whose cases guided its changes. It ran at its own doses, on flat faces, and is fitted to no case, but wasn't built blind to any. Growth counted, self-limited or not, at any temperature that the paper tried, unless one foreign solid stayed favoured. The figures are rev-vdW-DF2's. Its new cases are too few for a pass. Of 6 processes that grew the metal, it grew it in 3, but all of those are just old cases with one more dose. In 6 that grew an oxide or a nitride, it grew no metal, but nothing else either. For 7 precursors, its temperatures of decomposition were a mean 219 K from the published ones (42% of the absolute temperature; +162 K with its sign), or 120 K (23%; +40 K) if their carbon can become graphite, against 85 K for guessing their median. Many of the published ones are only upper bounds, and one is disputed. On the old cases, which are no test of the changes, it grew the metal in 19 of the 24 that did (RPBE in 4, and rev-vdW-DF2 in 2 if every adsorbate crowds every other), and wrongly in 3 of the 11 that didn't. It was off by 78 K (16%; +58 K) in 18 lowest reported temperatures of growth, against 47 K for guessing, and by 267 K (50%; +255 K) in 8 of decomposition, or 126 K (24%; +37 K) with graphite, against 86 K. Temperatures outside 50 to 650 °C count as those ends, and without graphite 9 of the 15 precursors didn't decompose below 650 °C. Most of the processes that grew the metal burn the ligands of Ru, Rh or Ir, and none confirms the model's growth from a chloride, or of a silicide or an aluminide. The model also missed our pass mark on published processes for Co, Cu, Ni, Pt, W and four nitrides, with no silicide or aluminide among them. They were listed beforehand, but the model was then changed after runs on closely related cycles, and a few weren't calculated. In rev-vdW-DF2 it grew the metal in 13 of 15 that did (7 if every adsorbate crowds every other, and 4 in RPBE), though two of those were only a Cu precursor's own decomposition. The count stayed at 13 until more of nitrogen's steps were added, which made it 14, but that came after these results had been seen, so the gain is no test. It grew the metal in just 2 of 12 more that had been set aside as poorer tests. It grew a conducting nitride in 2 of 10 that did, and only from 450 °C. Of 28 that gave an oxide, another nitride or nothing, it wrongly grew the conductor in 11 (4 with that crowding), and nothing in 14. With O₂ or O₃ as the only co-reactant, all 12 processes of Co, Cu, Ni and W really gave oxides, but it gave the metal in 7. It was off by a mean 122 K (23% of the absolute temperature; +89 K with its sign) in 11 lowest reported temperatures of growth, most of all on the nitrides, against 79 K for guessing their median. In 11 temperatures of decomposition, many only bounds and none on Cu or Ni, it was off by 264 K (51%; +264 K), or 135 K (26%; +84 K) with graphite, against 66 K. Those figures count as 650 °C the 2 that didn't grow below that, and the 7 that didn't decompose (1 with graphite)."], "members": [{"member": "Mo((CH3)3CN)2(N(CH3)2)2", "note": "None up to 923 K in RPBE. Perhaps lower in rev-vdW-DF2, r²SCAN+rVV10 and optB88-vdW. The precursor's carbon has no sink in the model's main runs, so any that stays shuts the face, and limits the growth by assumption. A lack of deposition by the precursor alone, or a window's upper end, is therefore no sign that it's stable. In the other limit, if its carbon can also become graphite with no barrier, which may be too easy, the precursor alone first goes on depositing at 550 °C in rev-vdW-DF2. Only bare C atoms and chains become graphite, so any other fragments can jam the face, and delay that by over 100 K."}, {"member": "Mo((CH3)3CN)2Cl2", "note": "Perhaps lower in rev-vdW-DF2, r²SCAN+rVV10, optB88-vdW and RPBE. The precursor's carbon has no sink in the model's main runs, so any that stays shuts the face, and limits the growth by assumption. A lack of deposition by the precursor alone, or a window's upper end, is therefore no sign that it's stable. In the other limit, if its carbon can also become graphite with no barrier, which may be too easy, the precursor alone first goes on depositing at 625 °C in rev-vdW-DF2. Only bare C atoms and chains become graphite, so any other fragments can jam the face, and delay that by over 100 K."}, {"member": "Mo(C6H6)(CO)3", "note": "The precursor's carbon has no sink in the model's main runs, so any that stays shuts the face, and limits the growth by assumption. A lack of deposition by the precursor alone, or a window's upper end, is therefore no sign that it's stable. In the other limit, if its carbon can also become graphite with no barrier, which may be too easy, the precursor alone first goes on depositing at 225 °C in rev-vdW-DF2. Only bare C atoms and chains become graphite, so any other fragments can jam the face, and delay that by over 100 K.", "rev-vdW-DF2": 473.0, "r²SCAN+rVV10": 498.0, "optB88-vdW": 473.0, "RPBE": 373.0}, {"member": "Mo(C6H6)2", "note": "Perhaps lower in rev-vdW-DF2, r²SCAN+rVV10, optB88-vdW and RPBE. The precursor's carbon has no sink in the model's main runs, so any that stays shuts the face, and limits the growth by assumption. A lack of deposition by the precursor alone, or a window's upper end, is therefore no sign that it's stable. In the other limit, if its carbon can also become graphite with no barrier, which may be too easy, the precursor alone first goes on depositing at 150 °C in rev-vdW-DF2. Only bare C atoms and chains become graphite, so any other fragments can jam the face, and delay that by over 100 K."}, {"member": "Mo(CH2CHCH2)4", "note": "Perhaps lower in rev-vdW-DF2, r²SCAN+rVV10, optB88-vdW and RPBE. As the precursor lands, a ligand already lets go of much of its hold on the metal, so its binding includes that, and its first barriers aren't those of the whole molecule. Whether a search finds such a form is partly chance, and can make similar precursors' binding differ by over 2 eV. The precursor's carbon has no sink in the model's main runs, so any that stays shuts the face, and limits the growth by assumption. A lack of deposition by the precursor alone, or a window's upper end, is therefore no sign that it's stable. In the other limit, if its carbon can also become graphite with no barrier, which may be too easy, the precursor alone first goes on depositing at 225 °C in rev-vdW-DF2. Only bare C atoms and chains become graphite, so any other fragments can jam the face, and delay that by over 100 K."}, {"member": "Mo(CH2CHCH2)Cp(CO)2", "note": "Perhaps lower in rev-vdW-DF2, r²SCAN+rVV10, optB88-vdW and RPBE. As the precursor lands, a ligand already lets go of much of its hold on the metal, so its binding includes that, and its first barriers aren't those of the whole molecule. Whether a search finds such a form is partly chance, and can make similar precursors' binding differ by over 2 eV. The precursor's carbon has no sink in the model's main runs, so any that stays shuts the face, and limits the growth by assumption. A lack of deposition by the precursor alone, or a window's upper end, is therefore no sign that it's stable. In the other limit, if its carbon can also become graphite with no barrier, which may be too easy, the precursor alone first goes on depositing at 525 °C in rev-vdW-DF2. Only bare C atoms and chains become graphite, so any other fragments can jam the face, and delay that by over 100 K."}, {"member": "Mo(CH2CHCHCH2)3", "note": "Perhaps lower in rev-vdW-DF2, r²SCAN+rVV10, optB88-vdW and RPBE. As the precursor lands, a ligand already lets go of much of its hold on the metal, so its binding includes that, and its first barriers aren't those of the whole molecule. Whether a search finds such a form is partly chance, and can make similar precursors' binding differ by over 2 eV. The precursor's carbon has no sink in the model's main runs, so any that stays shuts the face, and limits the growth by assumption. A lack of deposition by the precursor alone, or a window's upper end, is therefore no sign that it's stable. In the other limit, if its carbon can also become graphite with no barrier, which may be too easy, the precursor alone first goes on depositing at 125 °C in rev-vdW-DF2. Only bare C atoms and chains become graphite, so any other fragments can jam the face, and delay that by over 100 K."}, {"member": "Mo(CO)6", "note": "The precursor's carbon has no sink in the model's main runs, so any that stays shuts the face, and limits the growth by assumption. A lack of deposition by the precursor alone, or a window's upper end, is therefore no sign that it's stable. In the other limit, if its carbon can also become graphite with no barrier, which may be too easy, the precursor alone first goes on depositing at 125 °C in rev-vdW-DF2. Only bare C atoms and chains become graphite, so any other fragments can jam the face, and delay that by over 100 K.", "rev-vdW-DF2": 473.0, "r²SCAN+rVV10": 523.0, "optB88-vdW": 448.0, "RPBE": 398.0}, {"member": "Mo(N(CH3)2)4", "note": "Perhaps lower in rev-vdW-DF2, r²SCAN+rVV10, optB88-vdW and RPBE. The precursor's carbon has no sink in the model's main runs, so any that stays shuts the face, and limits the growth by assumption. A lack of deposition by the precursor alone, or a window's upper end, is therefore no sign that it's stable. In the other limit, if its carbon can also become graphite with no barrier, which may be too easy, the precursor alone first goes on depositing at 525 °C in rev-vdW-DF2. Only bare C atoms and chains become graphite, so any other fragments can jam the face, and delay that by over 100 K."}, {"member": "Mo(PhEt)2", "note": "None up to 923 K in RPBE. Perhaps lower in rev-vdW-DF2, r²SCAN+rVV10 and optB88-vdW. The precursor's carbon has no sink in the model's main runs, so any that stays shuts the face, and limits the growth by assumption. A lack of deposition by the precursor alone, or a window's upper end, is therefore no sign that it's stable. In the other limit, if its carbon can also become graphite with no barrier, which may be too easy, the precursor alone first goes on depositing at 200 °C in rev-vdW-DF2. Only bare C atoms and chains become graphite, so any other fragments can jam the face, and delay that by over 100 K."}, {"member": "Mo(PhMe)2", "note": "None up to 923 K in RPBE. Perhaps lower in rev-vdW-DF2, r²SCAN+rVV10 and optB88-vdW. The precursor's carbon has no sink in the model's main runs, so any that stays shuts the face, and limits the growth by assumption. A lack of deposition by the precursor alone, or a window's upper end, is therefore no sign that it's stable. In the other limit, if its carbon can also become graphite with no barrier, which may be too easy, the precursor alone first goes on depositing at 100 °C in rev-vdW-DF2. Only bare C atoms and chains become graphite, so any other fragments can jam the face, and delay that by over 100 K."}, {"member": "Mo(acac)3", "note": "Perhaps lower in RPBE. With shared crowding, 373 K. As the precursor lands, a ligand already lets go of much of its hold on the metal, so its binding includes that, and its first barriers aren't those of the whole molecule. Whether a search finds such a form is partly chance, and can make similar precursors' binding differ by over 2 eV. The precursor's carbon has no sink in the model's main runs, so any that stays shuts the face, and limits the growth by assumption. A lack of deposition by the precursor alone, or a window's upper end, is therefore no sign that it's stable. In the other limit, if its carbon can also become graphite with no barrier, which may be too easy, the precursor alone first goes on depositing at 625 °C in rev-vdW-DF2. Only bare C atoms and chains become graphite, so any other fragments can jam the face, and delay that by over 100 K.", "r²SCAN+rVV10": 423.0}, {"member": "MoCp(CO)2(NO)", "note": "With shared crowding, 698 K. The precursor's carbon has no sink in the model's main runs, so any that stays shuts the face, and limits the growth by assumption. A lack of deposition by the precursor alone, or a window's upper end, is therefore no sign that it's stable. In the other limit, if its carbon can also become graphite with no barrier, which may be too easy, the precursor alone first goes on depositing at 575 °C in rev-vdW-DF2. Only bare C atoms and chains become graphite, so any other fragments can jam the face, and delay that by over 100 K.", "rev-vdW-DF2": 673.0, "r²SCAN+rVV10": 723.0, "optB88-vdW": 698.0, "RPBE": 648.0}, {"member": "MoCp2Cl2", "note": "Perhaps lower in rev-vdW-DF2, r²SCAN+rVV10, optB88-vdW and RPBE. As the precursor lands, a ligand already lets go of much of its hold on the metal, so its binding includes that, and its first barriers aren't those of the whole molecule. Whether a search finds such a form is partly chance, and can make similar precursors' binding differ by over 2 eV. The precursor's carbon has no sink in the model's main runs, so any that stays shuts the face, and limits the growth by assumption. A lack of deposition by the precursor alone, or a window's upper end, is therefore no sign that it's stable. In the other limit, if its carbon can also become graphite with no barrier, which may be too easy, the precursor alone first goes on depositing at 400 °C in rev-vdW-DF2. Only bare C atoms and chains become graphite, so any other fragments can jam the face, and delay that by over 100 K."}, {"member": "MoH2(EtCp)2", "note": "Perhaps lower in rev-vdW-DF2, r²SCAN+rVV10, optB88-vdW and RPBE. As the precursor lands, a ligand already lets go of much of its hold on the metal, so its binding includes that, and its first barriers aren't those of the whole molecule. Whether a search finds such a form is partly chance, and can make similar precursors' binding differ by over 2 eV. The precursor's carbon has no sink in the model's main runs, so any that stays shuts the face, and limits the growth by assumption. A lack of deposition by the precursor alone, or a window's upper end, is therefore no sign that it's stable. In the other limit, if its carbon can also become graphite with no barrier, which may be too easy, the precursor alone first goes on depositing at 200 °C in rev-vdW-DF2. Only bare C atoms and chains become graphite, so any other fragments can jam the face, and delay that by over 100 K."}, {"member": "MoH2Cp2", "note": "Perhaps lower in rev-vdW-DF2, r²SCAN+rVV10, optB88-vdW and RPBE. As the precursor lands, a ligand already lets go of much of its hold on the metal, so its binding includes that, and its first barriers aren't those of the whole molecule. Whether a search finds such a form is partly chance, and can make similar precursors' binding differ by over 2 eV. The precursor's carbon has no sink in the model's main runs, so any that stays shuts the face, and limits the growth by assumption. A lack of deposition by the precursor alone, or a window's upper end, is therefore no sign that it's stable. In the other limit, if its carbon can also become graphite with no barrier, which may be too easy, the precursor alone first goes on depositing at 75 °C in rev-vdW-DF2. Only bare C atoms and chains become graphite, so any other fragments can jam the face, and delay that by over 100 K."}, {"member": "MoHCp(CO)3", "note": "With shared crowding, 473 K. The precursor's carbon has no sink in the model's main runs, so any that stays shuts the face, and limits the growth by assumption. A lack of deposition by the precursor alone, or a window's upper end, is therefore no sign that it's stable. In the other limit, if its carbon can also become graphite with no barrier, which may be too easy, the precursor alone first goes on depositing at 250 °C in rev-vdW-DF2. Only bare C atoms and chains become graphite, so any other fragments can jam the face, and delay that by over 100 K.", "rev-vdW-DF2": 523.0, "r²SCAN+rVV10": 548.0, "optB88-vdW": 498.0, "RPBE": 448.0}, {"member": "MoO2(acac)2", "note": "Perhaps lower in rev-vdW-DF2, r²SCAN+rVV10, optB88-vdW and RPBE. The precursor's carbon has no sink in the model's main runs, so any that stays shuts the face, and limits the growth by assumption. A lack of deposition by the precursor alone, or a window's upper end, is therefore no sign that it's stable. In the other limit, if its carbon can also become graphite with no barrier, which may be too easy, the precursor alone first goes on depositing at 625 °C in rev-vdW-DF2. Only bare C atoms and chains become graphite, so any other fragments can jam the face, and delay that by over 100 K."}]}, {"quantity": "the lowest temperature at which the precursor by itself goes on depositing if its carbon can also become graphite with no barrier, in K", "methods_and_checks": ["Our own mean-field simulations of thermal ALD on one face of the film, every 25 °C from 50 to 650 °C, with rate constants from plane-wave DFT: rev-vdW-DF2's structures and vibrations, and each functional's single points. Doses are 10 Pa of the precursor for 2 s and 100 Pa of each co-reactant for 10 s. optB88-vdW is close kin to rev-vdW-DF2, and RPBE has no dispersion, which can give a molecule a false barrier to landing. The model has only the film's own surface and buries free carbon only where a quantity says so, so it can miss the decomposition that ends a real window. It assumes that by-products never return, so that an uphill cycle can run, that a dose of Si or B limits itself, and that just one layer of a compound film can react in a cycle, and mixes freely. It also assumes that H and a co-reactant's own species don't crowd the precursor's, though in DFT's layers they do. Many windows rest on that, so a note gives rev-vdW-DF2's value with shared crowding where it differs. Each cycle has its own list of steps, whose choice can change a carbon-bearing precursor's growth hundreds of times, and decide whether there is any. A full layer can jam, since a step's products need their whole size in it, which can give a false lack of growth. Growth can be very sensitive to those sizes: making one residue 7% smaller cut one cycle's a hundredfold, and giving fragments that differ only in H their own sizes, in place of one, moved some onsets by over 200 K, in several functionals alike. Growth counts as the film's where it's near its composition, the precursor doesn't go on depositing with its residues, and no one foreign solid stays favoured, with over one atom a nm² of its foreign elements on the face, through all the doses (in unlimited growth, the precursor's) of the last cycle, or of most of the last ones where they swing. One usually is after some dose, so a real film may be impure. Growth doesn't count as self-limited where a longer dose of the precursor, or of a co-reactant with Al or Zn, was found to raise the deposit steeply, to several layers. All four functionals put every checked deposition from a halide, a carbonyl or RuO4 too far uphill, by about half of its enthalpy's mean size, so a lack of growth, or etching, may be false even where they agree. This model missed our pass mark against published processes (70% of each outcome right, and temperatures within 50 K, better than guessing their median and 75% in order). So did an earlier version, whose cases guided its changes. It ran at its own doses, on flat faces, and is fitted to no case, but wasn't built blind to any. Growth counted, self-limited or not, at any temperature that the paper tried, unless one foreign solid stayed favoured. The figures are rev-vdW-DF2's. Its new cases are too few for a pass. Of 6 processes that grew the metal, it grew it in 3, but all of those are just old cases with one more dose. In 6 that grew an oxide or a nitride, it grew no metal, but nothing else either. For 7 precursors, its temperatures of decomposition were a mean 219 K from the published ones (42% of the absolute temperature; +162 K with its sign), or 120 K (23%; +40 K) if their carbon can become graphite, against 85 K for guessing their median. Many of the published ones are only upper bounds, and one is disputed. On the old cases, which are no test of the changes, it grew the metal in 19 of the 24 that did (RPBE in 4, and rev-vdW-DF2 in 2 if every adsorbate crowds every other), and wrongly in 3 of the 11 that didn't. It was off by 78 K (16%; +58 K) in 18 lowest reported temperatures of growth, against 47 K for guessing, and by 267 K (50%; +255 K) in 8 of decomposition, or 126 K (24%; +37 K) with graphite, against 86 K. Temperatures outside 50 to 650 °C count as those ends, and without graphite 9 of the 15 precursors didn't decompose below 650 °C. Most of the processes that grew the metal burn the ligands of Ru, Rh or Ir, and none confirms the model's growth from a chloride, or of a silicide or an aluminide. The model also missed our pass mark on published processes for Co, Cu, Ni, Pt, W and four nitrides, with no silicide or aluminide among them. They were listed beforehand, but the model was then changed after runs on closely related cycles, and a few weren't calculated. In rev-vdW-DF2 it grew the metal in 13 of 15 that did (7 if every adsorbate crowds every other, and 4 in RPBE), though two of those were only a Cu precursor's own decomposition. The count stayed at 13 until more of nitrogen's steps were added, which made it 14, but that came after these results had been seen, so the gain is no test. It grew the metal in just 2 of 12 more that had been set aside as poorer tests. It grew a conducting nitride in 2 of 10 that did, and only from 450 °C. Of 28 that gave an oxide, another nitride or nothing, it wrongly grew the conductor in 11 (4 with that crowding), and nothing in 14. With O₂ or O₃ as the only co-reactant, all 12 processes of Co, Cu, Ni and W really gave oxides, but it gave the metal in 7. It was off by a mean 122 K (23% of the absolute temperature; +89 K with its sign) in 11 lowest reported temperatures of growth, most of all on the nitrides, against 79 K for guessing their median. In 11 temperatures of decomposition, many only bounds and none on Cu or Ni, it was off by 264 K (51%; +264 K), or 135 K (26%; +84 K) with graphite, against 66 K. Those figures count as 650 °C the 2 that didn't grow below that, and the 7 that didn't decompose (1 with graphite)."], "members": [{"member": "Mo((CH3)3CN)2(N(CH3)2)2", "note": "No temperature can be given in RPBE. The precursor's carbon has no sink in the model's main runs, so any that stays shuts the face, and limits the growth by assumption. A lack of deposition by the precursor alone, or a window's upper end, is therefore no sign that it's stable. In the other limit, if its carbon can also become graphite with no barrier, which may be too easy, the precursor alone first goes on depositing at 550 °C in rev-vdW-DF2. Only bare C atoms and chains become graphite, so any other fragments can jam the face, and delay that by over 100 K.", "rev-vdW-DF2": 823.0, "r²SCAN+rVV10": 873.0, "optB88-vdW": 823.0}, {"member": "Mo((CH3)3CN)2Cl2", "note": "No temperature can be given in RPBE. With shared crowding, none. The precursor's carbon has no sink in the model's main runs, so any that stays shuts the face, and limits the growth by assumption. A lack of deposition by the precursor alone, or a window's upper end, is therefore no sign that it's stable. In the other limit, if its carbon can also become graphite with no barrier, which may be too easy, the precursor alone first goes on depositing at 625 °C in rev-vdW-DF2. Only bare C atoms and chains become graphite, so any other fragments can jam the face, and delay that by over 100 K.", "rev-vdW-DF2": 898.0, "r²SCAN+rVV10": 873.0, "optB88-vdW": 898.0}, {"member": "Mo(C6H6)(CO)3", "note": "The precursor's carbon has no sink in the model's main runs, so any that stays shuts the face, and limits the growth by assumption. A lack of deposition by the precursor alone, or a window's upper end, is therefore no sign that it's stable. In the other limit, if its carbon can also become graphite with no barrier, which may be too easy, the precursor alone first goes on depositing at 225 °C in rev-vdW-DF2. Only bare C atoms and chains become graphite, so any other fragments can jam the face, and delay that by over 100 K.", "rev-vdW-DF2": 498.0, "r²SCAN+rVV10": 523.0, "optB88-vdW": 498.0, "RPBE": 373.0}, {"member": "Mo(C6H6)2", "note": "Perhaps lower in RPBE. The precursor's carbon has no sink in the model's main runs, so any that stays shuts the face, and limits the growth by assumption. A lack of deposition by the precursor alone, or a window's upper end, is therefore no sign that it's stable. In the other limit, if its carbon can also become graphite with no barrier, which may be too easy, the precursor alone first goes on depositing at 150 °C in rev-vdW-DF2. Only bare C atoms and chains become graphite, so any other fragments can jam the face, and delay that by over 100 K.", "rev-vdW-DF2": 423.0, "r²SCAN+rVV10": 423.0, "optB88-vdW": 423.0}, {"member": "Mo(CH2CHCH2)4", "note": "As the precursor lands, a ligand already lets go of much of its hold on the metal, so its binding includes that, and its first barriers aren't those of the whole molecule. Whether a search finds such a form is partly chance, and can make similar precursors' binding differ by over 2 eV. The precursor's carbon has no sink in the model's main runs, so any that stays shuts the face, and limits the growth by assumption. A lack of deposition by the precursor alone, or a window's upper end, is therefore no sign that it's stable. In the other limit, if its carbon can also become graphite with no barrier, which may be too easy, the precursor alone first goes on depositing at 225 °C in rev-vdW-DF2. Only bare C atoms and chains become graphite, so any other fragments can jam the face, and delay that by over 100 K.", "rev-vdW-DF2": 498.0, "r²SCAN+rVV10": 523.0, "optB88-vdW": 448.0, "RPBE": 448.0}, {"member": "Mo(CH2CHCH2)Cp(CO)2", "note": "With shared crowding, 748 K. As the precursor lands, a ligand already lets go of much of its hold on the metal, so its binding includes that, and its first barriers aren't those of the whole molecule. Whether a search finds such a form is partly chance, and can make similar precursors' binding differ by over 2 eV. The precursor's carbon has no sink in the model's main runs, so any that stays shuts the face, and limits the growth by assumption. A lack of deposition by the precursor alone, or a window's upper end, is therefore no sign that it's stable. In the other limit, if its carbon can also become graphite with no barrier, which may be too easy, the precursor alone first goes on depositing at 525 °C in rev-vdW-DF2. Only bare C atoms and chains become graphite, so any other fragments can jam the face, and delay that by over 100 K.", "rev-vdW-DF2": 798.0, "r²SCAN+rVV10": 873.0, "optB88-vdW": 823.0}, {"member": "Mo(CH2CHCHCH2)3", "note": "As the precursor lands, a ligand already lets go of much of its hold on the metal, so its binding includes that, and its first barriers aren't those of the whole molecule. Whether a search finds such a form is partly chance, and can make similar precursors' binding differ by over 2 eV. The precursor's carbon has no sink in the model's main runs, so any that stays shuts the face, and limits the growth by assumption. A lack of deposition by the precursor alone, or a window's upper end, is therefore no sign that it's stable. In the other limit, if its carbon can also become graphite with no barrier, which may be too easy, the precursor alone first goes on depositing at 125 °C in rev-vdW-DF2. Only bare C atoms and chains become graphite, so any other fragments can jam the face, and delay that by over 100 K.", "rev-vdW-DF2": 398.0, "r²SCAN+rVV10": 423.0}, {"member": "Mo(CO)6", "note": "Perhaps lower in RPBE. The precursor's carbon has no sink in the model's main runs, so any that stays shuts the face, and limits the growth by assumption. A lack of deposition by the precursor alone, or a window's upper end, is therefore no sign that it's stable. In the other limit, if its carbon can also become graphite with no barrier, which may be too easy, the precursor alone first goes on depositing at 125 °C in rev-vdW-DF2. Only bare C atoms and chains become graphite, so any other fragments can jam the face, and delay that by over 100 K.", "rev-vdW-DF2": 398.0, "r²SCAN+rVV10": 423.0, "optB88-vdW": 398.0}, {"member": "Mo(N(CH3)2)4", "note": "No temperature can be given in RPBE. The precursor's carbon has no sink in the model's main runs, so any that stays shuts the face, and limits the growth by assumption. A lack of deposition by the precursor alone, or a window's upper end, is therefore no sign that it's stable. In the other limit, if its carbon can also become graphite with no barrier, which may be too easy, the precursor alone first goes on depositing at 525 °C in rev-vdW-DF2. Only bare C atoms and chains become graphite, so any other fragments can jam the face, and delay that by over 100 K.", "rev-vdW-DF2": 798.0, "r²SCAN+rVV10": 848.0, "optB88-vdW": 798.0}, {"member": "Mo(PhEt)2", "note": "No temperature can be given in RPBE. The precursor's carbon has no sink in the model's main runs, so any that stays shuts the face, and limits the growth by assumption. A lack of deposition by the precursor alone, or a window's upper end, is therefore no sign that it's stable. In the other limit, if its carbon can also become graphite with no barrier, which may be too easy, the precursor alone first goes on depositing at 200 °C in rev-vdW-DF2. Only bare C atoms and chains become graphite, so any other fragments can jam the face, and delay that by over 100 K.", "rev-vdW-DF2": 473.0, "r²SCAN+rVV10": 523.0, "optB88-vdW": 473.0}, {"member": "Mo(PhMe)2", "note": "No temperature can be given in RPBE. The precursor's carbon has no sink in the model's main runs, so any that stays shuts the face, and limits the growth by assumption. A lack of deposition by the precursor alone, or a window's upper end, is therefore no sign that it's stable. In the other limit, if its carbon can also become graphite with no barrier, which may be too easy, the precursor alone first goes on depositing at 100 °C in rev-vdW-DF2. Only bare C atoms and chains become graphite, so any other fragments can jam the face, and delay that by over 100 K.", "rev-vdW-DF2": 373.0, "r²SCAN+rVV10": 373.0, "optB88-vdW": 373.0}, {"member": "Mo(acac)3", "note": "No temperature can be given in r²SCAN+rVV10 and RPBE. As the precursor lands, a ligand already lets go of much of its hold on the metal, so its binding includes that, and its first barriers aren't those of the whole molecule. Whether a search finds such a form is partly chance, and can make similar precursors' binding differ by over 2 eV. The precursor's carbon has no sink in the model's main runs, so any that stays shuts the face, and limits the growth by assumption. A lack of deposition by the precursor alone, or a window's upper end, is therefore no sign that it's stable. In the other limit, if its carbon can also become graphite with no barrier, which may be too easy, the precursor alone first goes on depositing at 625 °C in rev-vdW-DF2. Only bare C atoms and chains become graphite, so any other fragments can jam the face, and delay that by over 100 K.", "rev-vdW-DF2": 898.0, "optB88-vdW": 898.0}, {"member": "MoCp(CO)2(NO)", "note": "The precursor's carbon has no sink in the model's main runs, so any that stays shuts the face, and limits the growth by assumption. A lack of deposition by the precursor alone, or a window's upper end, is therefore no sign that it's stable. In the other limit, if its carbon can also become graphite with no barrier, which may be too easy, the precursor alone first goes on depositing at 575 °C in rev-vdW-DF2. Only bare C atoms and chains become graphite, so any other fragments can jam the face, and delay that by over 100 K.", "rev-vdW-DF2": 848.0, "r²SCAN+rVV10": 923.0, "optB88-vdW": 823.0, "RPBE": 873.0}, {"member": "MoCp2Cl2", "note": "As the precursor lands, a ligand already lets go of much of its hold on the metal, so its binding includes that, and its first barriers aren't those of the whole molecule. Whether a search finds such a form is partly chance, and can make similar precursors' binding differ by over 2 eV. The precursor's carbon has no sink in the model's main runs, so any that stays shuts the face, and limits the growth by assumption. A lack of deposition by the precursor alone, or a window's upper end, is therefore no sign that it's stable. In the other limit, if its carbon can also become graphite with no barrier, which may be too easy, the precursor alone first goes on depositing at 400 °C in rev-vdW-DF2. Only bare C atoms and chains become graphite, so any other fragments can jam the face, and delay that by over 100 K.", "rev-vdW-DF2": 673.0, "r²SCAN+rVV10": 548.0, "optB88-vdW": 673.0, "RPBE": 698.0}, {"member": "MoH2(EtCp)2", "note": "As the precursor lands, a ligand already lets go of much of its hold on the metal, so its binding includes that, and its first barriers aren't those of the whole molecule. Whether a search finds such a form is partly chance, and can make similar precursors' binding differ by over 2 eV. The precursor's carbon has no sink in the model's main runs, so any that stays shuts the face, and limits the growth by assumption. A lack of deposition by the precursor alone, or a window's upper end, is therefore no sign that it's stable. In the other limit, if its carbon can also become graphite with no barrier, which may be too easy, the precursor alone first goes on depositing at 200 °C in rev-vdW-DF2. Only bare C atoms and chains become graphite, so any other fragments can jam the face, and delay that by over 100 K.", "rev-vdW-DF2": 473.0, "r²SCAN+rVV10": 498.0, "optB88-vdW": 473.0, "RPBE": 423.0}, {"member": "MoH2Cp2", "note": "With shared crowding, 473 K. As the precursor lands, a ligand already lets go of much of its hold on the metal, so its binding includes that, and its first barriers aren't those of the whole molecule. Whether a search finds such a form is partly chance, and can make similar precursors' binding differ by over 2 eV. The precursor's carbon has no sink in the model's main runs, so any that stays shuts the face, and limits the growth by assumption. A lack of deposition by the precursor alone, or a window's upper end, is therefore no sign that it's stable. In the other limit, if its carbon can also become graphite with no barrier, which may be too easy, the precursor alone first goes on depositing at 75 °C in rev-vdW-DF2. Only bare C atoms and chains become graphite, so any other fragments can jam the face, and delay that by over 100 K.", "r²SCAN+rVV10": 373.0, "optB88-vdW": 448.0, "RPBE": 373.0}, {"member": "MoHCp(CO)3", "note": "With shared crowding, 473 K. The precursor's carbon has no sink in the model's main runs, so any that stays shuts the face, and limits the growth by assumption. A lack of deposition by the precursor alone, or a window's upper end, is therefore no sign that it's stable. In the other limit, if its carbon can also become graphite with no barrier, which may be too easy, the precursor alone first goes on depositing at 250 °C in rev-vdW-DF2. Only bare C atoms and chains become graphite, so any other fragments can jam the face, and delay that by over 100 K.", "rev-vdW-DF2": 523.0, "r²SCAN+rVV10": 548.0, "optB88-vdW": 498.0, "RPBE": 423.0}, {"member": "MoO2(acac)2", "note": "No temperature can be given in r²SCAN+rVV10 and RPBE. The precursor's carbon has no sink in the model's main runs, so any that stays shuts the face, and limits the growth by assumption. A lack of deposition by the precursor alone, or a window's upper end, is therefore no sign that it's stable. In the other limit, if its carbon can also become graphite with no barrier, which may be too easy, the precursor alone first goes on depositing at 625 °C in rev-vdW-DF2. Only bare C atoms and chains become graphite, so any other fragments can jam the face, and delay that by over 100 K.", "rev-vdW-DF2": 898.0, "optB88-vdW": 898.0}]}, {"quantity": "the width of the film's window of self-limited growth up to 400 °C, in K (25 for each temperature in it)", "methods_and_checks": ["Our own mean-field simulations of thermal ALD on one face of the film, every 25 °C from 50 to 650 °C, with rate constants from plane-wave DFT: rev-vdW-DF2's structures and vibrations, and each functional's single points. Doses are 10 Pa of the precursor for 2 s and 100 Pa of each co-reactant for 10 s. optB88-vdW is close kin to rev-vdW-DF2, and RPBE has no dispersion, which can give a molecule a false barrier to landing. The model has only the film's own surface and buries free carbon only where a quantity says so, so it can miss the decomposition that ends a real window. It assumes that by-products never return, so that an uphill cycle can run, that a dose of Si or B limits itself, and that just one layer of a compound film can react in a cycle, and mixes freely. It also assumes that H and a co-reactant's own species don't crowd the precursor's, though in DFT's layers they do. Many windows rest on that, so a note gives rev-vdW-DF2's value with shared crowding where it differs. Each cycle has its own list of steps, whose choice can change a carbon-bearing precursor's growth hundreds of times, and decide whether there is any. A full layer can jam, since a step's products need their whole size in it, which can give a false lack of growth. Growth can be very sensitive to those sizes: making one residue 7% smaller cut one cycle's a hundredfold, and giving fragments that differ only in H their own sizes, in place of one, moved some onsets by over 200 K, in several functionals alike. Growth counts as the film's where it's near its composition, the precursor doesn't go on depositing with its residues, and no one foreign solid stays favoured, with over one atom a nm² of its foreign elements on the face, through all the doses (in unlimited growth, the precursor's) of the last cycle, or of most of the last ones where they swing. One usually is after some dose, so a real film may be impure. Growth doesn't count as self-limited where a longer dose of the precursor, or of a co-reactant with Al or Zn, was found to raise the deposit steeply, to several layers. All four functionals put every checked deposition from a halide, a carbonyl or RuO4 too far uphill, by about half of its enthalpy's mean size, so a lack of growth, or etching, may be false even where they agree. This model missed our pass mark against published processes (70% of each outcome right, and temperatures within 50 K, better than guessing their median and 75% in order). So did an earlier version, whose cases guided its changes. It ran at its own doses, on flat faces, and is fitted to no case, but wasn't built blind to any. Growth counted, self-limited or not, at any temperature that the paper tried, unless one foreign solid stayed favoured. The figures are rev-vdW-DF2's. Its new cases are too few for a pass. Of 6 processes that grew the metal, it grew it in 3, but all of those are just old cases with one more dose. In 6 that grew an oxide or a nitride, it grew no metal, but nothing else either. For 7 precursors, its temperatures of decomposition were a mean 219 K from the published ones (42% of the absolute temperature; +162 K with its sign), or 120 K (23%; +40 K) if their carbon can become graphite, against 85 K for guessing their median. Many of the published ones are only upper bounds, and one is disputed. On the old cases, which are no test of the changes, it grew the metal in 19 of the 24 that did (RPBE in 4, and rev-vdW-DF2 in 2 if every adsorbate crowds every other), and wrongly in 3 of the 11 that didn't. It was off by 78 K (16%; +58 K) in 18 lowest reported temperatures of growth, against 47 K for guessing, and by 267 K (50%; +255 K) in 8 of decomposition, or 126 K (24%; +37 K) with graphite, against 86 K. Temperatures outside 50 to 650 °C count as those ends, and without graphite 9 of the 15 precursors didn't decompose below 650 °C. Most of the processes that grew the metal burn the ligands of Ru, Rh or Ir, and none confirms the model's growth from a chloride, or of a silicide or an aluminide. The model also missed our pass mark on published processes for Co, Cu, Ni, Pt, W and four nitrides, with no silicide or aluminide among them. They were listed beforehand, but the model was then changed after runs on closely related cycles, and a few weren't calculated. In rev-vdW-DF2 it grew the metal in 13 of 15 that did (7 if every adsorbate crowds every other, and 4 in RPBE), though two of those were only a Cu precursor's own decomposition. The count stayed at 13 until more of nitrogen's steps were added, which made it 14, but that came after these results had been seen, so the gain is no test. It grew the metal in just 2 of 12 more that had been set aside as poorer tests. It grew a conducting nitride in 2 of 10 that did, and only from 450 °C. Of 28 that gave an oxide, another nitride or nothing, it wrongly grew the conductor in 11 (4 with that crowding), and nothing in 14. With O₂ or O₃ as the only co-reactant, all 12 processes of Co, Cu, Ni and W really gave oxides, but it gave the metal in 7. It was off by a mean 122 K (23% of the absolute temperature; +89 K with its sign) in 11 lowest reported temperatures of growth, most of all on the nitrides, against 79 K for guessing their median. In 11 temperatures of decomposition, many only bounds and none on Cu or Ni, it was off by 264 K (51%; +264 K), or 135 K (26%; +84 K) with graphite, against 66 K. Those figures count as 650 °C the 2 that didn't grow below that, and the 7 that didn't decompose (1 with graphite)."], "members": [{"member": "Mo((CH3)3CN)2(N(CH3)2)2", "note": "The precursor's carbon has no sink in the model's main runs, so any that stays shuts the face, and limits the growth by assumption. A lack of deposition by the precursor alone, or a window's upper end, is therefore no sign that it's stable. In the other limit, if its carbon can also become graphite with no barrier, which may be too easy, the precursor alone first goes on depositing at 550 °C in rev-vdW-DF2. Only bare C atoms and chains become graphite, so any other fragments can jam the face, and delay that by over 100 K.", "rev-vdW-DF2": 0.0, "r²SCAN+rVV10": 0.0, "optB88-vdW": 0.0, "RPBE": 0.0}, {"member": "Mo((CH3)3CN)2Cl2", "note": "The precursor's carbon has no sink in the model's main runs, so any that stays shuts the face, and limits the growth by assumption. A lack of deposition by the precursor alone, or a window's upper end, is therefore no sign that it's stable. In the other limit, if its carbon can also become graphite with no barrier, which may be too easy, the precursor alone first goes on depositing at 625 °C in rev-vdW-DF2. Only bare C atoms and chains become graphite, so any other fragments can jam the face, and delay that by over 100 K.", "rev-vdW-DF2": 0.0, "r²SCAN+rVV10": 0.0, "optB88-vdW": 0.0, "RPBE": 0.0}, {"member": "Mo(C6H6)(CO)3", "note": "The precursor's carbon has no sink in the model's main runs, so any that stays shuts the face, and limits the growth by assumption. A lack of deposition by the precursor alone, or a window's upper end, is therefore no sign that it's stable. In the other limit, if its carbon can also become graphite with no barrier, which may be too easy, the precursor alone first goes on depositing at 225 °C in rev-vdW-DF2. Only bare C atoms and chains become graphite, so any other fragments can jam the face, and delay that by over 100 K. Growth counts as self-limited at 350 to 525 and 575 to 650 °C in optB88-vdW; 175 to 650 °C in RPBE, though it's unlimited at a lower temperature. Only thresholds tell the two apart, so it may still rise in step with the dose. At 375 °C in r²SCAN+rVV10 the cycles don't settle, but swing, and their mean is given. Such swings need the model's uniform layer, and may not be real.", "rev-vdW-DF2": 0.0, "r²SCAN+rVV10": 0.0, "optB88-vdW": 0.0, "RPBE": 0.0}, {"member": "Mo(C6H6)2", "note": "The precursor's carbon has no sink in the model's main runs, so any that stays shuts the face, and limits the growth by assumption. A lack of deposition by the precursor alone, or a window's upper end, is therefore no sign that it's stable. In the other limit, if its carbon can also become graphite with no barrier, which may be too easy, the precursor alone first goes on depositing at 150 °C in rev-vdW-DF2. Only bare C atoms and chains become graphite, so any other fragments can jam the face, and delay that by over 100 K. Growth counts as self-limited at 600 to 650 °C in optB88-vdW; 125 to 200 and 600 to 650 °C in RPBE, though it's unlimited at a lower temperature. Only thresholds tell the two apart, so it may still rise in step with the dose. ", "rev-vdW-DF2": 0.0, "r²SCAN+rVV10": 0.0, "optB88-vdW": 0.0, "RPBE": 0.0}, {"member": "Mo(CH2CHCH2)4", "note": "As the precursor lands, a ligand already lets go of much of its hold on the metal, so its binding includes that, and its first barriers aren't those of the whole molecule. Whether a search finds such a form is partly chance, and can make similar precursors' binding differ by over 2 eV. The precursor's carbon has no sink in the model's main runs, so any that stays shuts the face, and limits the growth by assumption. A lack of deposition by the precursor alone, or a window's upper end, is therefore no sign that it's stable. In the other limit, if its carbon can also become graphite with no barrier, which may be too easy, the precursor alone first goes on depositing at 225 °C in rev-vdW-DF2. Only bare C atoms and chains become graphite, so any other fragments can jam the face, and delay that by over 100 K.", "rev-vdW-DF2": 0.0, "r²SCAN+rVV10": 0.0, "optB88-vdW": 0.0, "RPBE": 0.0}, {"member": "Mo(CH2CHCH2)Cp(CO)2", "note": "As the precursor lands, a ligand already lets go of much of its hold on the metal, so its binding includes that, and its first barriers aren't those of the whole molecule. Whether a search finds such a form is partly chance, and can make similar precursors' binding differ by over 2 eV. The precursor's carbon has no sink in the model's main runs, so any that stays shuts the face, and limits the growth by assumption. A lack of deposition by the precursor alone, or a window's upper end, is therefore no sign that it's stable. In the other limit, if its carbon can also become graphite with no barrier, which may be too easy, the precursor alone first goes on depositing at 525 °C in rev-vdW-DF2. Only bare C atoms and chains become graphite, so any other fragments can jam the face, and delay that by over 100 K.", "rev-vdW-DF2": 0.0, "r²SCAN+rVV10": 0.0, "optB88-vdW": 0.0, "RPBE": 0.0}, {"member": "Mo(CH2CHCHCH2)3", "note": "As the precursor lands, a ligand already lets go of much of its hold on the metal, so its binding includes that, and its first barriers aren't those of the whole molecule. Whether a search finds such a form is partly chance, and can make similar precursors' binding differ by over 2 eV. The precursor's carbon has no sink in the model's main runs, so any that stays shuts the face, and limits the growth by assumption. A lack of deposition by the precursor alone, or a window's upper end, is therefore no sign that it's stable. In the other limit, if its carbon can also become graphite with no barrier, which may be too easy, the precursor alone first goes on depositing at 125 °C in rev-vdW-DF2. Only bare C atoms and chains become graphite, so any other fragments can jam the face, and delay that by over 100 K.", "rev-vdW-DF2": 0.0, "r²SCAN+rVV10": 0.0, "optB88-vdW": 0.0, "RPBE": 0.0}, {"member": "Mo(CO)6", "note": "The precursor's carbon has no sink in the model's main runs, so any that stays shuts the face, and limits the growth by assumption. A lack of deposition by the precursor alone, or a window's upper end, is therefore no sign that it's stable. In the other limit, if its carbon can also become graphite with no barrier, which may be too easy, the precursor alone first goes on depositing at 125 °C in rev-vdW-DF2. Only bare C atoms and chains become graphite, so any other fragments can jam the face, and delay that by over 100 K.", "rev-vdW-DF2": 0.0, "r²SCAN+rVV10": 0.0, "optB88-vdW": 0.0, "RPBE": 0.0}, {"member": "Mo(N(CH3)2)4", "note": "The precursor's carbon has no sink in the model's main runs, so any that stays shuts the face, and limits the growth by assumption. A lack of deposition by the precursor alone, or a window's upper end, is therefore no sign that it's stable. In the other limit, if its carbon can also become graphite with no barrier, which may be too easy, the precursor alone first goes on depositing at 525 °C in rev-vdW-DF2. Only bare C atoms and chains become graphite, so any other fragments can jam the face, and delay that by over 100 K.", "rev-vdW-DF2": 0.0, "r²SCAN+rVV10": 0.0, "optB88-vdW": 0.0, "RPBE": 0.0}, {"member": "Mo(PF3)6", "rev-vdW-DF2": 0.0, "r²SCAN+rVV10": 0.0, "optB88-vdW": 0.0, "RPBE": 0.0}, {"member": "Mo(PhEt)2", "note": "The precursor's carbon has no sink in the model's main runs, so any that stays shuts the face, and limits the growth by assumption. A lack of deposition by the precursor alone, or a window's upper end, is therefore no sign that it's stable. In the other limit, if its carbon can also become graphite with no barrier, which may be too easy, the precursor alone first goes on depositing at 200 °C in rev-vdW-DF2. Only bare C atoms and chains become graphite, so any other fragments can jam the face, and delay that by over 100 K.", "rev-vdW-DF2": 0.0, "r²SCAN+rVV10": 0.0, "optB88-vdW": 0.0, "RPBE": 0.0}, {"member": "Mo(PhMe)2", "note": "The precursor's carbon has no sink in the model's main runs, so any that stays shuts the face, and limits the growth by assumption. A lack of deposition by the precursor alone, or a window's upper end, is therefore no sign that it's stable. In the other limit, if its carbon can also become graphite with no barrier, which may be too easy, the precursor alone first goes on depositing at 100 °C in rev-vdW-DF2. Only bare C atoms and chains become graphite, so any other fragments can jam the face, and delay that by over 100 K.", "rev-vdW-DF2": 0.0, "r²SCAN+rVV10": 0.0, "optB88-vdW": 0.0, "RPBE": 0.0}, {"member": "Mo(acac)3", "note": "As the precursor lands, a ligand already lets go of much of its hold on the metal, so its binding includes that, and its first barriers aren't those of the whole molecule. Whether a search finds such a form is partly chance, and can make similar precursors' binding differ by over 2 eV. The precursor's carbon has no sink in the model's main runs, so any that stays shuts the face, and limits the growth by assumption. A lack of deposition by the precursor alone, or a window's upper end, is therefore no sign that it's stable. In the other limit, if its carbon can also become graphite with no barrier, which may be too easy, the precursor alone first goes on depositing at 625 °C in rev-vdW-DF2. Only bare C atoms and chains become graphite, so any other fragments can jam the face, and delay that by over 100 K.", "rev-vdW-DF2": 0.0, "r²SCAN+rVV10": 0.0, "optB88-vdW": 0.0, "RPBE": 0.0}, {"member": "MoBr4", "note": "With shared crowding, 275 K. Up to 400 °C the film is etched as MoBr3 in only some functionals (400 °C in RPBE), so that may be their error. At 400 °C that gas's vapour pressure is about 1e-4 Pa in rev-vdW-DF2, 1e-5 Pa in r²SCAN+rVV10, 1e-4 Pa in optB88-vdW and 1e8 Pa in RPBE.", "rev-vdW-DF2": 50.0, "r²SCAN+rVV10": 0.0, "optB88-vdW": 25.0, "RPBE": 175.0}, {"member": "MoCl4", "note": "MoCl3 leaves as fast as its vapour pressure in the model allows at 350 °C in rev-vdW-DF2; 350 to 400 °C in r²SCAN+rVV10; 375 °C in optB88-vdW. That rate is an upper bound, and the pressure can be several powers of ten off, so any etching, onset or end of growth there is unsure. Up to 400 °C the film is etched as MoCl3 in only some functionals (400 °C in RPBE), so that may be their error. At 400 °C that gas's vapour pressure is about 1e-3 Pa in rev-vdW-DF2, 1e-4 Pa in r²SCAN+rVV10, 1e-4 Pa in optB88-vdW and 1e8 Pa in RPBE.", "rev-vdW-DF2": 300.0, "r²SCAN+rVV10": 225.0, "optB88-vdW": 250.0, "RPBE": 150.0}, {"member": "MoCl5", "note": "With shared crowding, 0 K. At 350 °C rev-vdW-DF2 favours solid MoCl2 after MoCl5, by 0.40 eV an atom. The model keeps such atoms on top, for another dose to remove, so a real film may be less pure, or that solid. MoCl4 leaves as fast as its vapour pressure in the model allows at 50 °C in optB88-vdW. That rate is an upper bound, and the pressure can be several powers of ten off, so any etching, onset or end of growth there is unsure.", "rev-vdW-DF2": 150.0, "r²SCAN+rVV10": 125.0, "optB88-vdW": 125.0, "RPBE": 175.0}, {"member": "MoCp(CO)2(NO)", "note": "The precursor's carbon has no sink in the model's main runs, so any that stays shuts the face, and limits the growth by assumption. A lack of deposition by the precursor alone, or a window's upper end, is therefore no sign that it's stable. In the other limit, if its carbon can also become graphite with no barrier, which may be too easy, the precursor alone first goes on depositing at 575 °C in rev-vdW-DF2. Only bare C atoms and chains become graphite, so any other fragments can jam the face, and delay that by over 100 K.", "rev-vdW-DF2": 0.0, "r²SCAN+rVV10": 0.0, "optB88-vdW": 0.0, "RPBE": 0.0}, {"member": "MoCp2Cl2", "note": "As the precursor lands, a ligand already lets go of much of its hold on the metal, so its binding includes that, and its first barriers aren't those of the whole molecule. Whether a search finds such a form is partly chance, and can make similar precursors' binding differ by over 2 eV. The precursor's carbon has no sink in the model's main runs, so any that stays shuts the face, and limits the growth by assumption. A lack of deposition by the precursor alone, or a window's upper end, is therefore no sign that it's stable. In the other limit, if its carbon can also become graphite with no barrier, which may be too easy, the precursor alone first goes on depositing at 400 °C in rev-vdW-DF2. Only bare C atoms and chains become graphite, so any other fragments can jam the face, and delay that by over 100 K.", "rev-vdW-DF2": 0.0, "r²SCAN+rVV10": 0.0, "optB88-vdW": 0.0, "RPBE": 0.0}, {"member": "MoF5", "note": "With shared crowding, 0 K. MoF4 leaves as fast as its vapour pressure in the model allows at 100 °C in rev-vdW-DF2; 175 to 225 °C in r²SCAN+rVV10; 150 to 175 °C in optB88-vdW. That rate is an upper bound, and the pressure can be several powers of ten off, so any etching, onset or end of growth there is unsure. Growth counts as self-limited at 300 to 650 °C in r²SCAN+rVV10; 275 to 650 °C in optB88-vdW, though it's unlimited at a lower temperature. Only thresholds tell the two apart, so it may still rise in step with the dose. ", "rev-vdW-DF2": 175.0, "r²SCAN+rVV10": 125.0, "optB88-vdW": 150.0, "RPBE": 175.0}, {"member": "MoF6", "note": "With shared crowding, 0 K. At 325 °C rev-vdW-DF2 favours solid MoF3 after MoF6, by 0.07 eV an atom. The model keeps such atoms on top, for another dose to remove, so a real film may be less pure, or that solid.", "rev-vdW-DF2": 175.0, "r²SCAN+rVV10": 125.0, "optB88-vdW": 150.0, "RPBE": 200.0}, {"member": "MoH2(EtCp)2", "note": "As the precursor lands, a ligand already lets go of much of its hold on the metal, so its binding includes that, and its first barriers aren't those of the whole molecule. Whether a search finds such a form is partly chance, and can make similar precursors' binding differ by over 2 eV. The precursor's carbon has no sink in the model's main runs, so any that stays shuts the face, and limits the growth by assumption. A lack of deposition by the precursor alone, or a window's upper end, is therefore no sign that it's stable. In the other limit, if its carbon can also become graphite with no barrier, which may be too easy, the precursor alone first goes on depositing at 200 °C in rev-vdW-DF2. Only bare C atoms and chains become graphite, so any other fragments can jam the face, and delay that by over 100 K. Growth counts as self-limited at 150 to 250 and 450 to 650 °C in RPBE, though it's unlimited at a lower temperature. Only thresholds tell the two apart, so it may still rise in step with the dose. ", "rev-vdW-DF2": 0.0, "r²SCAN+rVV10": 0.0, "optB88-vdW": 0.0, "RPBE": 0.0}, {"member": "MoH2Cp2", "note": "As the precursor lands, a ligand already lets go of much of its hold on the metal, so its binding includes that, and its first barriers aren't those of the whole molecule. Whether a search finds such a form is partly chance, and can make similar precursors' binding differ by over 2 eV. The precursor's carbon has no sink in the model's main runs, so any that stays shuts the face, and limits the growth by assumption. A lack of deposition by the precursor alone, or a window's upper end, is therefore no sign that it's stable. In the other limit, if its carbon can also become graphite with no barrier, which may be too easy, the precursor alone first goes on depositing at 75 °C in rev-vdW-DF2. Only bare C atoms and chains become graphite, so any other fragments can jam the face, and delay that by over 100 K.", "rev-vdW-DF2": 0.0, "r²SCAN+rVV10": 0.0, "optB88-vdW": 0.0, "RPBE": 0.0}, {"member": "MoHCp(CO)3", "note": "The precursor's carbon has no sink in the model's main runs, so any that stays shuts the face, and limits the growth by assumption. A lack of deposition by the precursor alone, or a window's upper end, is therefore no sign that it's stable. In the other limit, if its carbon can also become graphite with no barrier, which may be too easy, the precursor alone first goes on depositing at 250 °C in rev-vdW-DF2. Only bare C atoms and chains become graphite, so any other fragments can jam the face, and delay that by over 100 K.", "rev-vdW-DF2": 0.0, "r²SCAN+rVV10": 0.0, "optB88-vdW": 0.0, "RPBE": 0.0}, {"member": "MoI4", "note": "MoI3 leaves as fast as its vapour pressure in the model allows at 400 to 425 °C in rev-vdW-DF2; 425 to 525 °C in r²SCAN+rVV10; 425 to 450 °C in optB88-vdW. That rate is an upper bound, and the pressure can be several powers of ten off, so any etching, onset or end of growth there is unsure. In rev-vdW-DF2 MoI4's dose is over 10,000 times its vapour pressure at 50 to 75 °C, so it would probably just condense there. The model doesn't let it, so any growth there may be false.", "rev-vdW-DF2": 0.0, "r²SCAN+rVV10": 0.0, "optB88-vdW": 0.0, "RPBE": 0.0}, {"member": "MoO2(acac)2", "note": "The precursor's carbon has no sink in the model's main runs, so any that stays shuts the face, and limits the growth by assumption. A lack of deposition by the precursor alone, or a window's upper end, is therefore no sign that it's stable. In the other limit, if its carbon can also become graphite with no barrier, which may be too easy, the precursor alone first goes on depositing at 625 °C in rev-vdW-DF2. Only bare C atoms and chains become graphite, so any other fragments can jam the face, and delay that by over 100 K.", "rev-vdW-DF2": 0.0, "r²SCAN+rVV10": 0.0, "optB88-vdW": 0.0, "RPBE": 0.0}, {"member": "MoO2Br2", "note": "Up to 400 °C the film is etched as MoO2I2 in only some functionals (300 to 400 °C in RPBE), so that may be their error. Near or below the simulated amounts of O*, DFT's layers rebuild the face or react, so their saturation is unsure, and a real face may go on reacting.", "rev-vdW-DF2": 0.0, "r²SCAN+rVV10": 0.0, "optB88-vdW": 0.0, "RPBE": 0.0}, {"member": "MoO2Cl2", "note": "MoO2I2 leaves as fast as its vapour pressure in the model allows at 50 °C in rev-vdW-DF2. That rate is an upper bound, and the pressure can be several powers of ten off, so any etching, onset or end of growth there is unsure. Up to 400 °C the film is etched as MoO2I2 in only some functionals (300 to 400 °C in RPBE), so that may be their error. Near or below the simulated amounts of O*, DFT's layers rebuild the face or react, so their saturation is unsure, and a real face may go on reacting.", "rev-vdW-DF2": 0.0, "r²SCAN+rVV10": 0.0, "optB88-vdW": 0.0, "RPBE": 0.0}, {"member": "MoO2F2", "note": "Up to 400 °C the film is etched as MoO2I2 in only some functionals (300 to 400 °C in RPBE), so that may be their error. Near or below the simulated amounts of O*, DFT's layers rebuild the face or react, so their saturation is unsure, and a real face may go on reacting.", "rev-vdW-DF2": 0.0, "r²SCAN+rVV10": 0.0, "optB88-vdW": 0.0, "RPBE": 0.0}, {"member": "MoO2I2", "note": "In rev-vdW-DF2 MoO2I2's dose is over 10,000 times its vapour pressure at 50 to 75 °C, so it would probably just condense there. The model doesn't let it, so any growth there may be false. Near or below the simulated amounts of O*, DFT's layers rebuild the face or react, so their saturation is unsure, and a real face may go on reacting.", "rev-vdW-DF2": 0.0, "r²SCAN+rVV10": 0.0, "optB88-vdW": 0.0, "RPBE": 0.0}, {"member": "MoOCl3", "note": "With shared crowding, 50 K. MoCl3 or MoCl4 or MoI4 or MoO2I2 or MoOCl2 or MoOI3 leaves as fast as its vapour pressure in the model allows at 50 °C in rev-vdW-DF2; 50 to 150 and 350 to 375 °C in optB88-vdW. That rate is an upper bound, and the pressure can be several powers of ten off, so any etching, onset or end of growth there is unsure. Up to 400 °C the film is etched as MoCl4 in only some functionals (375 to 400 °C in RPBE), so that may be their error. Near or below the simulated amounts of O*, DFT's layers rebuild the face or react, so their saturation is unsure, and a real face may go on reacting.", "rev-vdW-DF2": 250.0, "r²SCAN+rVV10": 0.0, "optB88-vdW": 275.0, "RPBE": 225.0}, {"member": "MoOCl4", "note": "Near or below the simulated amounts of O*, DFT's layers rebuild the face or react, so their saturation is unsure, and a real face may go on reacting.", "rev-vdW-DF2": 0.0, "r²SCAN+rVV10": 0.0, "optB88-vdW": 0.0, "RPBE": 0.0}, {"member": "MoOF4", "note": "With shared crowding, 0 K. At 325 °C rev-vdW-DF2 favours solid MoO2 after MoOF4, by 0.14 eV an atom. The model keeps such atoms on top, for another dose to remove, so a real film may be less pure, or that solid. Near or below the simulated amounts of O*, DFT's layers rebuild the face or react, so their saturation is unsure, and a real face may go on reacting.", "rev-vdW-DF2": 150.0, "r²SCAN+rVV10": 75.0, "optB88-vdW": 100.0, "RPBE": 125.0}], "agreement": {"margin": 25.0, "all methods but RPBE": {"on_each_member's_sign": {"agree": 5, "disagree": 0, "too_close_to_tell": 27}, "on_each_pair's_order": {"agree": 134, "disagree": 4, "too_close_to_tell": 358}}, "all methods": {"on_each_member's_sign": {"agree": 5, "disagree": 0, "too_close_to_tell": 27}, "on_each_pair's_order": {"agree": 125, "disagree": 7, "too_close_to_tell": 364}}, "r²SCAN+rVV10 against rev-vdW-DF2": {"on_each_member's_sign": {"agree": 5, "disagree": 0, "too_close_to_tell": 27}, "on_each_pair's_order": {"agree": 135, "disagree": 4, "too_close_to_tell": 357}, "mean_difference": -18.0, "mean_absolute_difference_as_percent_of_the_mean_size": 46.0, "mean_absolute_difference_in_changes_between_members_as_percent_of_their_mean_size": 47.8}, "optB88-vdW against rev-vdW-DF2": {"on_each_member's_sign": {"agree": 6, "disagree": 0, "too_close_to_tell": 26}, "on_each_pair's_order": {"agree": 164, "disagree": 0, "too_close_to_tell": 332}, "mean_difference": -5.47, "mean_absolute_difference_as_percent_of_the_mean_size": 18.0, "mean_absolute_difference_in_changes_between_members_as_percent_of_their_mean_size": 18.6}, "RPBE against rev-vdW-DF2": {"on_each_member's_sign": {"agree": 7, "disagree": 0, "too_close_to_tell": 25}, "on_each_pair's_order": {"agree": 179, "disagree": 3, "too_close_to_tell": 314}, "mean_difference": -0.781, "mean_absolute_difference_as_percent_of_the_mean_size": 30.0, "mean_absolute_difference_in_changes_between_members_as_percent_of_their_mean_size": 34.1}}}]}